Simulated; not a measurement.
{"series": "Thermal ALD on Rh(111) with H2O", "what_changes": "the metal's precursor", "about": "These values are gathered from the members' own records, and the series may have further members that aren't given here. A pair of members is compared in the methods that have both. The methods disagree on it if two put it in opposite orders, each by more than any stated margin, and it's otherwise too close to tell if one is within that margin. Signs are counted likewise. A percentage is null where the mean size is within the margin. Agreement between methods doesn't show that they're right.", "quantities": [{"quantity": "the lowest temperature at which the film grows, limited or not, in K", "methods_and_checks": ["Our own mean-field simulations of thermal ALD on one face of the film, every 25 °C from 50 to 650 °C, with rate constants from plane-wave DFT: rev-vdW-DF2's structures and vibrations, and each functional's single points. Doses are 10 Pa of the precursor for 2 s and 100 Pa of each co-reactant for 10 s. optB88-vdW is close kin to rev-vdW-DF2, and RPBE has no dispersion, which can give a molecule a false barrier to landing. The model has only the film's own surface and buries free carbon only where a quantity says so, so it can miss the decomposition that ends a real window. It assumes that by-products never return, so that an uphill cycle can run, that a dose of Si or B limits itself, and that just one layer of a compound film can react in a cycle, and mixes freely. It also assumes that H and a co-reactant's own species don't crowd the precursor's, though in DFT's layers they do. Many windows rest on that, so a note gives rev-vdW-DF2's value with shared crowding where it differs. Each cycle has its own list of steps, whose choice can change a carbon-bearing precursor's growth hundreds of times, and decide whether there is any. A full layer can jam, since a step's products need their whole size in it, which can give a false lack of growth. Growth can be very sensitive to those sizes: making one residue 7% smaller cut one cycle's a hundredfold, and giving fragments that differ only in H their own sizes, in place of one, moved some onsets by over 200 K, in several functionals alike. Growth counts as the film's where it's near its composition, the precursor doesn't go on depositing with its residues, and no one foreign solid stays favoured, with over one atom a nm² of its foreign elements on the face, through all the doses (in unlimited growth, the precursor's) of the last cycle, or of most of the last ones where they swing. One usually is after some dose, so a real film may be impure. Growth doesn't count as self-limited where a longer dose of the precursor, or of a co-reactant with Al or Zn, was found to raise the deposit steeply, to several layers. All four functionals put every checked deposition from a halide, a carbonyl or RuO4 too far uphill, by about half of its enthalpy's mean size, so a lack of growth, or etching, may be false even where they agree. This model missed our pass mark against published processes (70% of each outcome right, and temperatures within 50 K, better than guessing their median and 75% in order). So did an earlier version, whose cases guided its changes. It ran at its own doses, on flat faces, and is fitted to no case, but wasn't built blind to any. Growth counted, self-limited or not, at any temperature that the paper tried, unless one foreign solid stayed favoured. The figures are rev-vdW-DF2's. Its new cases are too few for a pass. Of 6 processes that grew the metal, it grew it in 3, but all of those are just old cases with one more dose. In 6 that grew an oxide or a nitride, it grew no metal, but nothing else either. For 7 precursors, its temperatures of decomposition were a mean 219 K from the published ones (42% of the absolute temperature; +162 K with its sign), or 120 K (23%; +40 K) if their carbon can become graphite, against 85 K for guessing their median. Many of the published ones are only upper bounds, and one is disputed. On the old cases, which are no test of the changes, it grew the metal in 19 of the 24 that did (RPBE in 4, and rev-vdW-DF2 in 2 if every adsorbate crowds every other), and wrongly in 3 of the 11 that didn't. It was off by 78 K (16%; +58 K) in 18 lowest reported temperatures of growth, against 47 K for guessing, and by 267 K (50%; +255 K) in 8 of decomposition, or 126 K (24%; +37 K) with graphite, against 86 K. Temperatures outside 50 to 650 °C count as those ends, and without graphite 9 of the 15 precursors didn't decompose below 650 °C. Most of the processes that grew the metal burn the ligands of Ru, Rh or Ir, and none confirms the model's growth from a chloride, or of a silicide or an aluminide. The model also missed our pass mark on published processes for Co, Cu, Ni, Pt, W and four nitrides, with no silicide or aluminide among them. They were listed beforehand, but the model was then changed after runs on closely related cycles, and a few weren't calculated. In rev-vdW-DF2 it grew the metal in 13 of 15 that did (7 if every adsorbate crowds every other, and 4 in RPBE), though two of those were only a Cu precursor's own decomposition. The count stayed at 13 until more of nitrogen's steps were added, which made it 14, but that came after these results had been seen, so the gain is no test. It grew the metal in just 2 of 12 more that had been set aside as poorer tests. It grew a conducting nitride in 2 of 10 that did, and only from 450 °C. Of 28 that gave an oxide, another nitride or nothing, it wrongly grew the conductor in 11 (4 with that crowding), and nothing in 14. With O₂ or O₃ as the only co-reactant, all 12 processes of Co, Cu, Ni and W really gave oxides, but it gave the metal in 7. It was off by a mean 122 K (23% of the absolute temperature; +89 K with its sign) in 11 lowest reported temperatures of growth, most of all on the nitrides, against 79 K for guessing their median. In 11 temperatures of decomposition, many only bounds and none on Cu or Ni, it was off by 264 K (51%; +264 K), or 135 K (26%; +84 K) with graphite, against 66 K. Those figures count as 650 °C the 2 that didn't grow below that, and the 7 that didn't decompose (1 with graphite)."], "members": [{"member": "Rh(C2H4)2(acac)", "note": "None up to 923 K in RPBE. With shared crowding, 823 K. The cycles already deposit from 473 K in rev-vdW-DF2 (solid C), 498 K in r²SCAN+rVV10 (solid C) and 473 K in optB88-vdW (solid C), and only the favouring of that solid keeps this from counting. How much of it would form wasn't calculated. At 350 °C rev-vdW-DF2 favours solid C after Rh(C2H4)2(acac), by 1.04 eV an atom. The model keeps such atoms on top, for another dose to remove, so a real film may be less pure, or that solid. The precursor's carbon has no sink in the model's main runs, so any that stays shuts the face, and limits the growth by assumption. A lack of deposition by the precursor alone, or a window's upper end, is therefore no sign that it's stable. In the other limit, if its carbon can also become graphite with no barrier, which may be too easy, the precursor alone first goes on depositing at 150 °C in rev-vdW-DF2. Only bare C atoms and chains become graphite, so any other fragments can jam the face, and delay that by over 100 K.", "rev-vdW-DF2": 548.0, "r²SCAN+rVV10": 598.0, "optB88-vdW": 548.0}, {"member": "Rh(C2H4)2Cp", "note": "None up to 923 K in RPBE. With shared crowding, 723 K. The cycles already deposit from 623 K in rev-vdW-DF2 (solid C), 648 K in r²SCAN+rVV10 (solid C) and 623 K in optB88-vdW (solid C), and only the favouring of that solid keeps this from counting. How much of it would form wasn't calculated. At 400 °C rev-vdW-DF2 favours solid C after Rh(C2H4)2Cp, by 0.82 eV an atom. The model keeps such atoms on top, for another dose to remove, so a real film may be less pure, or that solid. The precursor's carbon has no sink in the model's main runs, so any that stays shuts the face, and limits the growth by assumption. A lack of deposition by the precursor alone, or a window's upper end, is therefore no sign that it's stable. In the other limit, if its carbon can also become graphite with no barrier, which may be too easy, the precursor alone first goes on depositing at 350 °C in rev-vdW-DF2. Only bare C atoms and chains become graphite, so any other fragments can jam the face, and delay that by over 100 K. At 350 °C in rev-vdW-DF2; 375 °C in r²SCAN+rVV10 the cycles don't settle, but swing, and their mean is given. Such swings need the model's uniform layer, and may not be real.", "rev-vdW-DF2": 648.0, "r²SCAN+rVV10": 673.0, "optB88-vdW": 648.0}, {"member": "Rh(CH2CHCH2)(CO)2", "note": "None up to 923 K in rev-vdW-DF2, r²SCAN+rVV10, optB88-vdW and RPBE. The cycles already deposit from 498 K in rev-vdW-DF2 (solid C), 498 K in r²SCAN+rVV10 (solid C), 473 K in optB88-vdW (solid C) and 473 K in RPBE (solid C), and only the favouring of that solid keeps this from counting. How much of it would form wasn't calculated. The precursor's carbon has no sink in the model's main runs, so any that stays shuts the face, and limits the growth by assumption. A lack of deposition by the precursor alone, or a window's upper end, is therefore no sign that it's stable. In the other limit, if its carbon can also become graphite with no barrier, which may be too easy, the precursor alone first goes on depositing at 200 °C in rev-vdW-DF2. Only bare C atoms and chains become graphite, so any other fragments can jam the face, and delay that by over 100 K."}, {"member": "Rh(CH2CHCH2)3", "note": "With shared crowding, none. The cycles already deposit from 523 K in rev-vdW-DF2 (solid C), 548 K in r²SCAN+rVV10 (solid C), 523 K in optB88-vdW (solid C) and 723 K in RPBE (solid C), and only the favouring of that solid keeps this from counting. How much of it would form wasn't calculated. At 350 °C rev-vdW-DF2 favours solid C after Rh(CH2CHCH2)3, by 1.14 eV an atom. The model keeps such atoms on top, for another dose to remove, so a real film may be less pure, or that solid. As the precursor lands, a ligand already lets go of much of its hold on the metal, so its binding includes that, and its first barriers aren't those of the whole molecule. Whether a search finds such a form is partly chance, and can make similar precursors' binding differ by over 2 eV. The precursor's carbon has no sink in the model's main runs, so any that stays shuts the face, and limits the growth by assumption. A lack of deposition by the precursor alone, or a window's upper end, is therefore no sign that it's stable. In the other limit, if its carbon can also become graphite with no barrier, which may be too easy, the precursor alone first goes on depositing at 175 °C in rev-vdW-DF2. Only bare C atoms and chains become graphite, so any other fragments can jam the face, and delay that by over 100 K. Growth counts as self-limited at 625 to 650 °C in RPBE, though it's unlimited at a lower temperature. Only thresholds tell the two apart, so it may still rise in step with the dose.", "rev-vdW-DF2": 573.0, "r²SCAN+rVV10": 598.0, "optB88-vdW": 548.0, "RPBE": 898.0}, {"member": "Rh(CH2CHCHCH2)Cp", "note": "With shared crowding, 873 K. The cycles already deposit from 648 K in r²SCAN+rVV10 (solid C), 623 K in optB88-vdW (solid C) and 823 K in RPBE (solid C), and only the favouring of that solid keeps this from counting. How much of it would form wasn't calculated. At 400 °C rev-vdW-DF2 favours solid C after Rh(CH2CHCHCH2)Cp, by 1.00 eV an atom. The model keeps such atoms on top, for another dose to remove, so a real film may be less pure, or that solid. As the precursor lands, a ligand already lets go of much of its hold on the metal, so its binding includes that, and its first barriers aren't those of the whole molecule. Whether a search finds such a form is partly chance, and can make similar precursors' binding differ by over 2 eV. The precursor's carbon has no sink in the model's main runs, so any that stays shuts the face, and limits the growth by assumption. A lack of deposition by the precursor alone, or a window's upper end, is therefore no sign that it's stable. In the other limit, if its carbon can also become graphite with no barrier, which may be too easy, the precursor alone first goes on depositing at 450 °C in rev-vdW-DF2. Only bare C atoms and chains become graphite, so any other fragments can jam the face, and delay that by over 100 K.", "rev-vdW-DF2": 648.0, "r²SCAN+rVV10": 673.0, "optB88-vdW": 648.0, "RPBE": 898.0}, {"member": "Rh(EtCp)(CO)2", "note": "None up to 923 K in RPBE. With shared crowding, none. The cycles already deposit from 573 K in rev-vdW-DF2 (solid C), 648 K in r²SCAN+rVV10 (solid C), 523 K in optB88-vdW (solid C) and 348 K in RPBE (solid C), and only the favouring of that solid keeps this from counting. How much of it would form wasn't calculated. At 400 °C rev-vdW-DF2 favours solid C after Rh(EtCp)(CO)2, by 0.96 eV an atom. The model keeps such atoms on top, for another dose to remove, so a real film may be less pure, or that solid. The precursor's carbon has no sink in the model's main runs, so any that stays shuts the face, and limits the growth by assumption. A lack of deposition by the precursor alone, or a window's upper end, is therefore no sign that it's stable. In the other limit, if its carbon can also become graphite with no barrier, which may be too easy, the precursor alone first goes on depositing at 325 °C in rev-vdW-DF2. Only bare C atoms and chains become graphite, so any other fragments can jam the face, and delay that by over 100 K. Growth counts as self-limited at 125 °C in RPBE, though it's unlimited at a lower temperature. Only thresholds tell the two apart, so it may still rise in step with the dose. Growth counts as self-limited at 500 to 575 °C in rev-vdW-DF2, but may not be saturated, since at up to 100 K less the deposit rises steeply with a longer dose.", "rev-vdW-DF2": 648.0, "r²SCAN+rVV10": 673.0, "optB88-vdW": 648.0}, {"member": "Rh(EtCp)(chd)", "note": "None up to 923 K in RPBE. With shared crowding, 698 K. The cycles already deposit from 623 K in rev-vdW-DF2 (solid C) and 598 K in optB88-vdW (solid C), and only the favouring of that solid keeps this from counting. How much of it would form wasn't calculated. At 400 °C rev-vdW-DF2 favours solid C after Rh(EtCp)(chd), by 0.82 eV an atom. The model keeps such atoms on top, for another dose to remove, so a real film may be less pure, or that solid. The precursor's carbon has no sink in the model's main runs, so any that stays shuts the face, and limits the growth by assumption. A lack of deposition by the precursor alone, or a window's upper end, is therefore no sign that it's stable. In the other limit, if its carbon can also become graphite with no barrier, which may be too easy, the precursor alone first goes on depositing at 325 °C in rev-vdW-DF2. Only bare C atoms and chains become graphite, so any other fragments can jam the face, and delay that by over 100 K. At 375 °C in r²SCAN+rVV10 the cycles don't settle, but swing, and their mean is given. Such swings need the model's uniform layer, and may not be real.", "rev-vdW-DF2": 648.0, "r²SCAN+rVV10": 648.0, "optB88-vdW": 623.0}, {"member": "Rh(EtCp)(cod)", "note": "None up to 923 K in RPBE. With shared crowding, 898 K. The cycles already deposit from 598 K in rev-vdW-DF2 (solid C), 623 K in r²SCAN+rVV10 (solid C) and 598 K in optB88-vdW (solid C), and only the favouring of that solid keeps this from counting. How much of it would form wasn't calculated. At 375 °C rev-vdW-DF2 favours solid C after Rh(EtCp)(cod), by 0.84 eV an atom. The model keeps such atoms on top, for another dose to remove, so a real film may be less pure, or that solid. The precursor's carbon has no sink in the model's main runs, so any that stays shuts the face, and limits the growth by assumption. A lack of deposition by the precursor alone, or a window's upper end, is therefore no sign that it's stable. In the other limit, if its carbon can also become graphite with no barrier, which may be too easy, the precursor alone first goes on depositing at 325 °C in rev-vdW-DF2. Only bare C atoms and chains become graphite, so any other fragments can jam the face, and delay that by over 100 K. At 300 to 325 °C in optB88-vdW the cycles don't settle, but swing, and their mean is given. Such swings need the model's uniform layer, and may not be real.", "rev-vdW-DF2": 623.0, "r²SCAN+rVV10": 648.0, "optB88-vdW": 648.0}, {"member": "Rh(Me-amd)(CO)2", "note": "None up to 923 K in rev-vdW-DF2, r²SCAN+rVV10 and optB88-vdW. The cycles already deposit from 548 K in rev-vdW-DF2 (solid C), 548 K in r²SCAN+rVV10 (solid C) and 523 K in optB88-vdW (solid C), and only the favouring of that solid keeps this from counting. How much of it would form wasn't calculated. The precursor's carbon has no sink in the model's main runs, so any that stays shuts the face, and limits the growth by assumption. A lack of deposition by the precursor alone, or a window's upper end, is therefore no sign that it's stable. In the other limit, if its carbon can also become graphite with no barrier, which may be too easy, the precursor alone first goes on depositing at 275 °C in rev-vdW-DF2. Only bare C atoms and chains become graphite, so any other fragments can jam the face, and delay that by over 100 K. Growth counts as self-limited at 300 °C in rev-vdW-DF2; 150 to 275, 325 to 450, 500 and 550 °C in RPBE, though it's unlimited at a lower temperature. Only thresholds tell the two apart, so it may still rise in step with the dose.", "RPBE": 348.0}, {"member": "Rh(MeCp)(chd)", "note": "None up to 923 K in RPBE. With shared crowding, 898 K. The cycles already deposit from 623 K in rev-vdW-DF2 (solid C), 623 K in r²SCAN+rVV10 (solid C) and 598 K in optB88-vdW (solid C), and only the favouring of that solid keeps this from counting. How much of it would form wasn't calculated. At 400 °C rev-vdW-DF2 favours solid C after Rh(MeCp)(chd), by 0.81 eV an atom. The model keeps such atoms on top, for another dose to remove, so a real film may be less pure, or that solid. The precursor's carbon has no sink in the model's main runs, so any that stays shuts the face, and limits the growth by assumption. A lack of deposition by the precursor alone, or a window's upper end, is therefore no sign that it's stable. In the other limit, if its carbon can also become graphite with no barrier, which may be too easy, the precursor alone first goes on depositing at 375 °C in rev-vdW-DF2. Only bare C atoms and chains become graphite, so any other fragments can jam the face, and delay that by over 100 K.", "rev-vdW-DF2": 648.0, "r²SCAN+rVV10": 648.0, "optB88-vdW": 648.0}, {"member": "Rh(acac)(CO)2", "note": "None up to 923 K in optB88-vdW. With shared crowding, none. The cycles already deposit from 473 K in rev-vdW-DF2 (solid C), 498 K in r²SCAN+rVV10 (solid C), 473 K in optB88-vdW (solid C) and 573 K in RPBE (solid C), and only the favouring of that solid keeps this from counting. How much of it would form wasn't calculated. At 275 °C rev-vdW-DF2 favours solid C after Rh(acac)(CO)2, by 1.16 eV an atom. The model keeps such atoms on top, for another dose to remove, so a real film may be less pure, or that solid. The precursor's carbon has no sink in the model's main runs, so any that stays shuts the face, and limits the growth by assumption. A lack of deposition by the precursor alone, or a window's upper end, is therefore no sign that it's stable. In the other limit, if its carbon can also become graphite with no barrier, which may be too easy, the precursor alone first goes on depositing at 150 °C in rev-vdW-DF2. Only bare C atoms and chains become graphite, so any other fragments can jam the face, and delay that by over 100 K. ", "rev-vdW-DF2": 548.0, "r²SCAN+rVV10": 598.0, "RPBE": 623.0}, {"member": "Rh(acac)(cod)", "note": "None up to 923 K in RPBE. With shared crowding, 823 K. The cycles already deposit from 598 K in rev-vdW-DF2 (solid C) and 648 K in optB88-vdW (solid C), and only the favouring of that solid keeps this from counting. How much of it would form wasn't calculated. At 375 °C rev-vdW-DF2 favours solid C after Rh(acac)(cod), by 0.82 eV an atom. The model keeps such atoms on top, for another dose to remove, so a real film may be less pure, or that solid. The precursor's carbon has no sink in the model's main runs, so any that stays shuts the face, and limits the growth by assumption. A lack of deposition by the precursor alone, or a window's upper end, is therefore no sign that it's stable. In the other limit, if its carbon can also become graphite with no barrier, which may be too easy, the precursor alone first goes on depositing at 375 °C in rev-vdW-DF2. Only bare C atoms and chains become graphite, so any other fragments can jam the face, and delay that by over 100 K. At 350 to 400 °C in optB88-vdW the cycles don't settle, but swing, and their mean is given. Such swings need the model's uniform layer, and may not be real.", "rev-vdW-DF2": 623.0, "r²SCAN+rVV10": 648.0, "optB88-vdW": 673.0}, {"member": "Rh(acac)3", "note": "None up to 923 K in RPBE. With shared crowding, none. The cycles already deposit from 498 K in rev-vdW-DF2 (solid C), 523 K in r²SCAN+rVV10 (solid C) and 498 K in optB88-vdW (solid C), and only the favouring of that solid keeps this from counting. How much of it would form wasn't calculated. At 350 °C rev-vdW-DF2 favours solid C after Rh(acac)3, by 0.85 eV an atom. The model keeps such atoms on top, for another dose to remove, so a real film may be less pure, or that solid. The precursor's carbon has no sink in the model's main runs, so any that stays shuts the face, and limits the growth by assumption. A lack of deposition by the precursor alone, or a window's upper end, is therefore no sign that it's stable. In the other limit, if its carbon can also become graphite with no barrier, which may be too easy, the precursor alone first goes on depositing at 225 °C in rev-vdW-DF2. Only bare C atoms and chains become graphite, so any other fragments can jam the face, and delay that by over 100 K.", "rev-vdW-DF2": 548.0, "r²SCAN+rVV10": 598.0, "optB88-vdW": 548.0}, {"member": "Rh(cod)Cp", "note": "None up to 923 K in RPBE. With shared crowding, 898 K. The cycles already deposit from 598 K in rev-vdW-DF2 (solid C), 648 K in r²SCAN+rVV10 (solid C) and 623 K in optB88-vdW (solid C), and only the favouring of that solid keeps this from counting. How much of it would form wasn't calculated. At 400 °C rev-vdW-DF2 favours solid C after Rh(cod)Cp, by 0.82 eV an atom. The model keeps such atoms on top, for another dose to remove, so a real film may be less pure, or that solid. The precursor's carbon has no sink in the model's main runs, so any that stays shuts the face, and limits the growth by assumption. A lack of deposition by the precursor alone, or a window's upper end, is therefore no sign that it's stable. In the other limit, if its carbon can also become graphite with no barrier, which may be too easy, the precursor alone first goes on depositing at 375 °C in rev-vdW-DF2. Only bare C atoms and chains become graphite, so any other fragments can jam the face, and delay that by over 100 K. At 350 °C in rev-vdW-DF2; 325 to 375 °C in optB88-vdW the cycles don't settle, but swing, and their mean is given. Such swings need the model's uniform layer, and may not be real.", "rev-vdW-DF2": 648.0, "r²SCAN+rVV10": 673.0, "optB88-vdW": 673.0}, {"member": "Rh(hfac)(CO)2", "note": "With shared crowding, 748 K. The cycles already deposit from 473 K in rev-vdW-DF2 (solid C), 498 K in r²SCAN+rVV10 (solid C), 473 K in optB88-vdW (solid C) and 573 K in RPBE (solid C), and only the favouring of that solid keeps this from counting. How much of it would form wasn't calculated. At 350 °C rev-vdW-DF2 favours solid RhF3 after Rh(hfac)(CO)2, by 0.03 eV an atom. The model keeps such atoms on top, for another dose to remove, so a real film may be less pure, or that solid. The precursor's carbon has no sink in the model's main runs, so any that stays shuts the face, and limits the growth by assumption. A lack of deposition by the precursor alone, or a window's upper end, is therefore no sign that it's stable. In the other limit, if its carbon can also become graphite with no barrier, which may be too easy, the precursor alone still stops up to 650 °C in rev-vdW-DF2. Other residues, or fragments that don't reach bare C, can still shut the face, so that is no sign of stability either.", "rev-vdW-DF2": 548.0, "r²SCAN+rVV10": 598.0, "optB88-vdW": 573.0, "RPBE": 598.0}, {"member": "RhCl3", "note": "With shared crowding, 498 K. The cycles already deposit from 498 K in rev-vdW-DF2 (solid RhO2), 648 K in r²SCAN+rVV10 (solid Rh2O3) and 598 K in optB88-vdW (solid RhO2), and only the favouring of that solid keeps this from counting. How much of it would form wasn't calculated. In rev-vdW-DF2, if it is as volatile as RhI3, RhCl3's dose is over 10,000 times its vapour pressure at 50 to 575 °C, so it would probably just condense there. The model doesn't let it, so any growth there may be false. ", "rev-vdW-DF2": 798.0, "r²SCAN+rVV10": 898.0, "optB88-vdW": 798.0, "RPBE": 423.0}, {"member": "RhCp(CO)2", "note": "With shared crowding, 898 K. The cycles already deposit from 673 K in rev-vdW-DF2 (solid C), 673 K in r²SCAN+rVV10 (solid C), 348 K in optB88-vdW (solid C) and 598 K in RPBE (solid C), and only the favouring of that solid keeps this from counting. How much of it would form wasn't calculated. The precursor's carbon has no sink in the model's main runs, so any that stays shuts the face, and limits the growth by assumption. A lack of deposition by the precursor alone, or a window's upper end, is therefore no sign that it's stable. In the other limit, if its carbon can also become graphite with no barrier, which may be too easy, the precursor alone first goes on depositing at 400 °C in rev-vdW-DF2. Only bare C atoms and chains become graphite, so any other fragments can jam the face, and delay that by over 100 K. At 400 to 425 °C in r²SCAN+rVV10 the cycles don't settle, but swing, and their mean is given. Such swings need the model's uniform layer, and may not be real.", "rev-vdW-DF2": 698.0, "r²SCAN+rVV10": 698.0, "optB88-vdW": 698.0, "RPBE": 923.0}, {"member": "RhF6", "note": "None up to 923 K in rev-vdW-DF2, r²SCAN+rVV10, optB88-vdW and RPBE. RhF4 or RhF5 leaves as fast as its vapour pressure in the model allows at 100 °C in rev-vdW-DF2; 150 °C in r²SCAN+rVV10; 150 °C in optB88-vdW. That rate is an upper bound, and the pressure can be several powers of ten off, so any etching, onset or end of growth there is unsure. Up to 400 °C the film is etched as RhF5 in only some functionals (350 to 400 °C in RPBE), so that may be their error."}, {"member": "RhH(CO)4", "note": "Perhaps lower in rev-vdW-DF2, optB88-vdW and RPBE. The precursor's carbon has no sink in the model's main runs, so any that stays shuts the face, and limits the growth by assumption. A lack of deposition by the precursor alone, or a window's upper end, is therefore no sign that it's stable. In the other limit, if its carbon can also become graphite with no barrier, which may be too easy, the precursor alone first goes on depositing at 75 °C in rev-vdW-DF2. Only bare C atoms and chains become graphite, so any other fragments can jam the face, and delay that by over 100 K. Growth counts as self-limited at 100 °C in r²SCAN+rVV10, though it's unlimited at a lower temperature. Only thresholds tell the two apart, so it may still rise in step with the dose.", "rev-vdW-DF2": 323.0, "r²SCAN+rVV10": 348.0, "optB88-vdW": 323.0, "RPBE": 323.0}, {"member": "RhH(PF3)4", "note": "None up to 923 K in rev-vdW-DF2, r²SCAN+rVV10, optB88-vdW and RPBE. The cycles already deposit from 323 K in rev-vdW-DF2 (solid Rh2P), 323 K in r²SCAN+rVV10 (solid Rh2P) and 323 K in optB88-vdW (solid Rh2P), and only the favouring of that solid keeps this from counting. How much of it would form wasn't calculated. "}, {"member": "[RhCl(CO)2]2", "note": "The precursor's carbon has no sink in the model's main runs, so any that stays shuts the face, and limits the growth by assumption. A lack of deposition by the precursor alone, or a window's upper end, is therefore no sign that it's stable. In the other limit, if its carbon can also become graphite with no barrier, which may be too easy, the precursor alone first goes on depositing at 250 °C in rev-vdW-DF2. Only bare C atoms and chains become graphite, so any other fragments can jam the face, and delay that by over 100 K. RhCl3 (which is assumed to be as volatile as RhI3) leaves as fast as its vapour pressure in the model allows at 475 to 650 °C in rev-vdW-DF2; 550 to 650 °C in r²SCAN+rVV10; 525 to 650 °C in optB88-vdW. That rate is an upper bound, and the pressure can be several powers of ten off, so any etching, onset or end of growth there is unsure. At 250 °C in rev-vdW-DF2; 300 °C in r²SCAN+rVV10; 250 to 275 °C in optB88-vdW the face grows under a layer of RhCl3*, whose volatility is assumed and whose size is rough, so that growth may be false.", "rev-vdW-DF2": 523.0, "r²SCAN+rVV10": 573.0, "optB88-vdW": 523.0, "RPBE": 423.0}, {"member": "[RhCl(PF3)2]2", "note": "The cycles already deposit from 673 K in rev-vdW-DF2 (solid RhO2), 723 K in r²SCAN+rVV10 (solid Rh2O3) and 648 K in optB88-vdW (solid RhO2), and only the favouring of that solid keeps this from counting. How much of it would form wasn't calculated. RhCl3 (which is assumed to be as volatile as RhI3) leaves as fast as its vapour pressure in the model allows at 550 to 625 °C in r²SCAN+rVV10; 525 °C in optB88-vdW. That rate is an upper bound, and the pressure can be several powers of ten off, so any etching, onset or end of growth there is unsure. ", "rev-vdW-DF2": 773.0, "r²SCAN+rVV10": 923.0, "optB88-vdW": 823.0, "RPBE": 548.0}], "agreement": {"all methods but RPBE": {"on_each_member's_sign": {"agree": 18, "disagree": 0}, "on_each_pair's_order": {"agree": 104, "disagree": 0, "too_close_to_tell": 49}}, "all methods": {"on_each_member's_sign": {"agree": 18, "disagree": 0}, "on_each_pair's_order": {"agree": 91, "disagree": 10, "too_close_to_tell": 52}}, "r²SCAN+rVV10 against rev-vdW-DF2": {"on_each_member's_sign": {"agree": 18, "disagree": 0}, "on_each_pair's_order": {"agree": 105, "disagree": 0, "too_close_to_tell": 48}, "mean_difference": 38.9, "mean_absolute_difference_as_percent_of_the_mean_size": 6.4, "mean_absolute_difference_in_changes_between_members_as_percent_of_their_mean_size": 32.4}, "optB88-vdW against rev-vdW-DF2": {"on_each_member's_sign": {"agree": 17, "disagree": 0}, "on_each_pair's_order": {"agree": 95, "disagree": 0, "too_close_to_tell": 41}, "mean_difference": 7.35, "mean_absolute_difference_as_percent_of_the_mean_size": 2.1, "mean_absolute_difference_in_changes_between_members_as_percent_of_their_mean_size": 19.6}, "RPBE against rev-vdW-DF2": {"on_each_member's_sign": {"agree": 9, "disagree": 0}, "on_each_pair's_order": {"agree": 16, "disagree": 10, "too_close_to_tell": 10}, "mean_absolute_difference_as_percent_of_the_mean_size": 29.9, "mean_absolute_difference_in_changes_between_members_as_percent_of_their_mean_size": 162.3}}}, {"quantity": "the lowest temperature at which the precursor by itself goes on depositing its metal, or a carbide, nitride, oxide or phosphide of it, in K", "methods_and_checks": ["Our own mean-field simulations of thermal ALD on one face of the film, every 25 °C from 50 to 650 °C, with rate constants from plane-wave DFT: rev-vdW-DF2's structures and vibrations, and each functional's single points. Doses are 10 Pa of the precursor for 2 s and 100 Pa of each co-reactant for 10 s. optB88-vdW is close kin to rev-vdW-DF2, and RPBE has no dispersion, which can give a molecule a false barrier to landing. The model has only the film's own surface and buries free carbon only where a quantity says so, so it can miss the decomposition that ends a real window. It assumes that by-products never return, so that an uphill cycle can run, that a dose of Si or B limits itself, and that just one layer of a compound film can react in a cycle, and mixes freely. It also assumes that H and a co-reactant's own species don't crowd the precursor's, though in DFT's layers they do. Many windows rest on that, so a note gives rev-vdW-DF2's value with shared crowding where it differs. Each cycle has its own list of steps, whose choice can change a carbon-bearing precursor's growth hundreds of times, and decide whether there is any. A full layer can jam, since a step's products need their whole size in it, which can give a false lack of growth. Growth can be very sensitive to those sizes: making one residue 7% smaller cut one cycle's a hundredfold, and giving fragments that differ only in H their own sizes, in place of one, moved some onsets by over 200 K, in several functionals alike. Growth counts as the film's where it's near its composition, the precursor doesn't go on depositing with its residues, and no one foreign solid stays favoured, with over one atom a nm² of its foreign elements on the face, through all the doses (in unlimited growth, the precursor's) of the last cycle, or of most of the last ones where they swing. One usually is after some dose, so a real film may be impure. Growth doesn't count as self-limited where a longer dose of the precursor, or of a co-reactant with Al or Zn, was found to raise the deposit steeply, to several layers. All four functionals put every checked deposition from a halide, a carbonyl or RuO4 too far uphill, by about half of its enthalpy's mean size, so a lack of growth, or etching, may be false even where they agree. This model missed our pass mark against published processes (70% of each outcome right, and temperatures within 50 K, better than guessing their median and 75% in order). So did an earlier version, whose cases guided its changes. It ran at its own doses, on flat faces, and is fitted to no case, but wasn't built blind to any. Growth counted, self-limited or not, at any temperature that the paper tried, unless one foreign solid stayed favoured. The figures are rev-vdW-DF2's. Its new cases are too few for a pass. Of 6 processes that grew the metal, it grew it in 3, but all of those are just old cases with one more dose. In 6 that grew an oxide or a nitride, it grew no metal, but nothing else either. For 7 precursors, its temperatures of decomposition were a mean 219 K from the published ones (42% of the absolute temperature; +162 K with its sign), or 120 K (23%; +40 K) if their carbon can become graphite, against 85 K for guessing their median. Many of the published ones are only upper bounds, and one is disputed. On the old cases, which are no test of the changes, it grew the metal in 19 of the 24 that did (RPBE in 4, and rev-vdW-DF2 in 2 if every adsorbate crowds every other), and wrongly in 3 of the 11 that didn't. It was off by 78 K (16%; +58 K) in 18 lowest reported temperatures of growth, against 47 K for guessing, and by 267 K (50%; +255 K) in 8 of decomposition, or 126 K (24%; +37 K) with graphite, against 86 K. Temperatures outside 50 to 650 °C count as those ends, and without graphite 9 of the 15 precursors didn't decompose below 650 °C. Most of the processes that grew the metal burn the ligands of Ru, Rh or Ir, and none confirms the model's growth from a chloride, or of a silicide or an aluminide. The model also missed our pass mark on published processes for Co, Cu, Ni, Pt, W and four nitrides, with no silicide or aluminide among them. They were listed beforehand, but the model was then changed after runs on closely related cycles, and a few weren't calculated. In rev-vdW-DF2 it grew the metal in 13 of 15 that did (7 if every adsorbate crowds every other, and 4 in RPBE), though two of those were only a Cu precursor's own decomposition. The count stayed at 13 until more of nitrogen's steps were added, which made it 14, but that came after these results had been seen, so the gain is no test. It grew the metal in just 2 of 12 more that had been set aside as poorer tests. It grew a conducting nitride in 2 of 10 that did, and only from 450 °C. Of 28 that gave an oxide, another nitride or nothing, it wrongly grew the conductor in 11 (4 with that crowding), and nothing in 14. With O₂ or O₃ as the only co-reactant, all 12 processes of Co, Cu, Ni and W really gave oxides, but it gave the metal in 7. It was off by a mean 122 K (23% of the absolute temperature; +89 K with its sign) in 11 lowest reported temperatures of growth, most of all on the nitrides, against 79 K for guessing their median. In 11 temperatures of decomposition, many only bounds and none on Cu or Ni, it was off by 264 K (51%; +264 K), or 135 K (26%; +84 K) with graphite, against 66 K. Those figures count as 650 °C the 2 that didn't grow below that, and the 7 that didn't decompose (1 with graphite)."], "members": [{"member": "Rh(C2H4)2(acac)", "note": "No temperature can be given in rev-vdW-DF2, r²SCAN+rVV10, optB88-vdW and RPBE. The precursor's carbon has no sink in the model's main runs, so any that stays shuts the face, and limits the growth by assumption. A lack of deposition by the precursor alone, or a window's upper end, is therefore no sign that it's stable. In the other limit, if its carbon can also become graphite with no barrier, which may be too easy, the precursor alone first goes on depositing at 150 °C in rev-vdW-DF2. Only bare C atoms and chains become graphite, so any other fragments can jam the face, and delay that by over 100 K."}, {"member": "Rh(C2H4)2Cp", "note": "No temperature can be given in rev-vdW-DF2, r²SCAN+rVV10, optB88-vdW and RPBE. The precursor's carbon has no sink in the model's main runs, so any that stays shuts the face, and limits the growth by assumption. A lack of deposition by the precursor alone, or a window's upper end, is therefore no sign that it's stable. In the other limit, if its carbon can also become graphite with no barrier, which may be too easy, the precursor alone first goes on depositing at 350 °C in rev-vdW-DF2. Only bare C atoms and chains become graphite, so any other fragments can jam the face, and delay that by over 100 K."}, {"member": "Rh(CH2CHCH2)(CO)2", "note": "With shared crowding, 473 K. The precursor's carbon has no sink in the model's main runs, so any that stays shuts the face, and limits the growth by assumption. A lack of deposition by the precursor alone, or a window's upper end, is therefore no sign that it's stable. In the other limit, if its carbon can also become graphite with no barrier, which may be too easy, the precursor alone first goes on depositing at 200 °C in rev-vdW-DF2. Only bare C atoms and chains become graphite, so any other fragments can jam the face, and delay that by over 100 K.", "rev-vdW-DF2": 498.0, "r²SCAN+rVV10": 498.0, "optB88-vdW": 473.0, "RPBE": 473.0}, {"member": "Rh(CH2CHCH2)3", "note": "No temperature can be given in RPBE. With shared crowding, 698 K. As the precursor lands, a ligand already lets go of much of its hold on the metal, so its binding includes that, and its first barriers aren't those of the whole molecule. Whether a search finds such a form is partly chance, and can make similar precursors' binding differ by over 2 eV. The precursor's carbon has no sink in the model's main runs, so any that stays shuts the face, and limits the growth by assumption. A lack of deposition by the precursor alone, or a window's upper end, is therefore no sign that it's stable. In the other limit, if its carbon can also become graphite with no barrier, which may be too easy, the precursor alone first goes on depositing at 175 °C in rev-vdW-DF2. Only bare C atoms and chains become graphite, so any other fragments can jam the face, and delay that by over 100 K.", "rev-vdW-DF2": 673.0, "r²SCAN+rVV10": 698.0, "optB88-vdW": 573.0}, {"member": "Rh(CH2CHCHCH2)Cp", "note": "No temperature can be given in RPBE. As the precursor lands, a ligand already lets go of much of its hold on the metal, so its binding includes that, and its first barriers aren't those of the whole molecule. Whether a search finds such a form is partly chance, and can make similar precursors' binding differ by over 2 eV. The precursor's carbon has no sink in the model's main runs, so any that stays shuts the face, and limits the growth by assumption. A lack of deposition by the precursor alone, or a window's upper end, is therefore no sign that it's stable. In the other limit, if its carbon can also become graphite with no barrier, which may be too easy, the precursor alone first goes on depositing at 450 °C in rev-vdW-DF2. Only bare C atoms and chains become graphite, so any other fragments can jam the face, and delay that by over 100 K.", "rev-vdW-DF2": 823.0, "r²SCAN+rVV10": 848.0, "optB88-vdW": 798.0}, {"member": "Rh(EtCp)(CO)2", "note": "With shared crowding, 673 K. The precursor's carbon has no sink in the model's main runs, so any that stays shuts the face, and limits the growth by assumption. A lack of deposition by the precursor alone, or a window's upper end, is therefore no sign that it's stable. In the other limit, if its carbon can also become graphite with no barrier, which may be too easy, the precursor alone first goes on depositing at 325 °C in rev-vdW-DF2. Only bare C atoms and chains become graphite, so any other fragments can jam the face, and delay that by over 100 K.", "rev-vdW-DF2": 773.0, "r²SCAN+rVV10": 823.0, "optB88-vdW": 673.0, "RPBE": 348.0}, {"member": "Rh(EtCp)(chd)", "note": "No temperature can be given in rev-vdW-DF2, r²SCAN+rVV10, optB88-vdW and RPBE. The precursor's carbon has no sink in the model's main runs, so any that stays shuts the face, and limits the growth by assumption. A lack of deposition by the precursor alone, or a window's upper end, is therefore no sign that it's stable. In the other limit, if its carbon can also become graphite with no barrier, which may be too easy, the precursor alone first goes on depositing at 325 °C in rev-vdW-DF2. Only bare C atoms and chains become graphite, so any other fragments can jam the face, and delay that by over 100 K."}, {"member": "Rh(EtCp)(cod)", "note": "No temperature can be given in rev-vdW-DF2, r²SCAN+rVV10, optB88-vdW and RPBE. The precursor's carbon has no sink in the model's main runs, so any that stays shuts the face, and limits the growth by assumption. A lack of deposition by the precursor alone, or a window's upper end, is therefore no sign that it's stable. In the other limit, if its carbon can also become graphite with no barrier, which may be too easy, the precursor alone first goes on depositing at 325 °C in rev-vdW-DF2. Only bare C atoms and chains become graphite, so any other fragments can jam the face, and delay that by over 100 K."}, {"member": "Rh(Me-amd)(CO)2", "note": "The precursor's carbon has no sink in the model's main runs, so any that stays shuts the face, and limits the growth by assumption. A lack of deposition by the precursor alone, or a window's upper end, is therefore no sign that it's stable. In the other limit, if its carbon can also become graphite with no barrier, which may be too easy, the precursor alone first goes on depositing at 275 °C in rev-vdW-DF2. Only bare C atoms and chains become graphite, so any other fragments can jam the face, and delay that by over 100 K.", "rev-vdW-DF2": 548.0, "r²SCAN+rVV10": 573.0, "optB88-vdW": 548.0, "RPBE": 373.0}, {"member": "Rh(MeCp)(chd)", "note": "No temperature can be given in rev-vdW-DF2, r²SCAN+rVV10 and RPBE. The precursor's carbon has no sink in the model's main runs, so any that stays shuts the face, and limits the growth by assumption. A lack of deposition by the precursor alone, or a window's upper end, is therefore no sign that it's stable. In the other limit, if its carbon can also become graphite with no barrier, which may be too easy, the precursor alone first goes on depositing at 375 °C in rev-vdW-DF2. Only bare C atoms and chains become graphite, so any other fragments can jam the face, and delay that by over 100 K.", "optB88-vdW": 848.0}, {"member": "Rh(acac)(CO)2", "note": "No temperature can be given in RPBE. The precursor's carbon has no sink in the model's main runs, so any that stays shuts the face, and limits the growth by assumption. A lack of deposition by the precursor alone, or a window's upper end, is therefore no sign that it's stable. In the other limit, if its carbon can also become graphite with no barrier, which may be too easy, the precursor alone first goes on depositing at 150 °C in rev-vdW-DF2. Only bare C atoms and chains become graphite, so any other fragments can jam the face, and delay that by over 100 K.", "rev-vdW-DF2": 523.0, "r²SCAN+rVV10": 548.0, "optB88-vdW": 473.0}, {"member": "Rh(acac)(cod)", "note": "No temperature can be given in rev-vdW-DF2, r²SCAN+rVV10, optB88-vdW and RPBE. The precursor's carbon has no sink in the model's main runs, so any that stays shuts the face, and limits the growth by assumption. A lack of deposition by the precursor alone, or a window's upper end, is therefore no sign that it's stable. In the other limit, if its carbon can also become graphite with no barrier, which may be too easy, the precursor alone first goes on depositing at 375 °C in rev-vdW-DF2. Only bare C atoms and chains become graphite, so any other fragments can jam the face, and delay that by over 100 K."}, {"member": "Rh(acac)3", "note": "No temperature can be given in rev-vdW-DF2, r²SCAN+rVV10, optB88-vdW and RPBE. The precursor's carbon has no sink in the model's main runs, so any that stays shuts the face, and limits the growth by assumption. A lack of deposition by the precursor alone, or a window's upper end, is therefore no sign that it's stable. In the other limit, if its carbon can also become graphite with no barrier, which may be too easy, the precursor alone first goes on depositing at 225 °C in rev-vdW-DF2. Only bare C atoms and chains become graphite, so any other fragments can jam the face, and delay that by over 100 K."}, {"member": "Rh(cod)Cp", "note": "No temperature can be given in rev-vdW-DF2, r²SCAN+rVV10, optB88-vdW and RPBE. The precursor's carbon has no sink in the model's main runs, so any that stays shuts the face, and limits the growth by assumption. A lack of deposition by the precursor alone, or a window's upper end, is therefore no sign that it's stable. In the other limit, if its carbon can also become graphite with no barrier, which may be too easy, the precursor alone first goes on depositing at 375 °C in rev-vdW-DF2. Only bare C atoms and chains become graphite, so any other fragments can jam the face, and delay that by over 100 K."}, {"member": "Rh(hfac)(CO)2", "note": "No temperature can be given in rev-vdW-DF2, r²SCAN+rVV10, optB88-vdW and RPBE. The precursor's carbon has no sink in the model's main runs, so any that stays shuts the face, and limits the growth by assumption. A lack of deposition by the precursor alone, or a window's upper end, is therefore no sign that it's stable. In the other limit, if its carbon can also become graphite with no barrier, which may be too easy, the precursor alone still stops up to 650 °C in rev-vdW-DF2. Other residues, or fragments that don't reach bare C, can still shut the face, so that is no sign of stability either."}, {"member": "RhCl3", "note": "In rev-vdW-DF2, if it is as volatile as RhI3, RhCl3's dose is over 10,000 times its vapour pressure at 50 to 575 °C, so it would probably just condense there. The model doesn't let it, so any growth there may be false.", "rev-vdW-DF2": 523.0, "r²SCAN+rVV10": 573.0, "optB88-vdW": 523.0, "RPBE": 423.0}, {"member": "RhCp(CO)2", "note": "No temperature can be given in rev-vdW-DF2, r²SCAN+rVV10, optB88-vdW and RPBE. The precursor's carbon has no sink in the model's main runs, so any that stays shuts the face, and limits the growth by assumption. A lack of deposition by the precursor alone, or a window's upper end, is therefore no sign that it's stable. In the other limit, if its carbon can also become graphite with no barrier, which may be too easy, the precursor alone first goes on depositing at 400 °C in rev-vdW-DF2. Only bare C atoms and chains become graphite, so any other fragments can jam the face, and delay that by over 100 K."}, {"member": "RhF6", "note": "None up to 923 K in rev-vdW-DF2, r²SCAN+rVV10, optB88-vdW and RPBE. RhF4 or RhF5 leaves as fast as its vapour pressure in the model allows at 100 °C in rev-vdW-DF2; 150 °C in r²SCAN+rVV10; 150 °C in optB88-vdW. That rate is an upper bound, and the pressure can be several powers of ten off, so any etching, onset or end of growth there is unsure."}, {"member": "RhH(CO)4", "note": "Perhaps lower in optB88-vdW and RPBE. The precursor's carbon has no sink in the model's main runs, so any that stays shuts the face, and limits the growth by assumption. A lack of deposition by the precursor alone, or a window's upper end, is therefore no sign that it's stable. In the other limit, if its carbon can also become graphite with no barrier, which may be too easy, the precursor alone first goes on depositing at 75 °C in rev-vdW-DF2. Only bare C atoms and chains become graphite, so any other fragments can jam the face, and delay that by over 100 K.", "rev-vdW-DF2": 348.0, "r²SCAN+rVV10": 373.0, "optB88-vdW": 323.0, "RPBE": 323.0}, {"member": "RhH(PF3)4", "note": "None up to 923 K in RPBE. Perhaps lower in rev-vdW-DF2, r²SCAN+rVV10 and optB88-vdW.", "rev-vdW-DF2": 323.0, "r²SCAN+rVV10": 323.0, "optB88-vdW": 323.0}, {"member": "[RhCl(CO)2]2", "note": "The precursor's carbon has no sink in the model's main runs, so any that stays shuts the face, and limits the growth by assumption. A lack of deposition by the precursor alone, or a window's upper end, is therefore no sign that it's stable. In the other limit, if its carbon can also become graphite with no barrier, which may be too easy, the precursor alone first goes on depositing at 250 °C in rev-vdW-DF2. Only bare C atoms and chains become graphite, so any other fragments can jam the face, and delay that by over 100 K. RhCl3 (which is assumed to be as volatile as RhI3) leaves as fast as its vapour pressure in the model allows at 475 to 650 °C in rev-vdW-DF2; 550 to 650 °C in r²SCAN+rVV10; 525 to 650 °C in optB88-vdW. That rate is an upper bound, and the pressure can be several powers of ten off, so any etching, onset or end of growth there is unsure.", "rev-vdW-DF2": 523.0, "r²SCAN+rVV10": 573.0, "optB88-vdW": 523.0, "RPBE": 423.0}, {"member": "[RhCl(PF3)2]2", "note": "RhCl3 (which is assumed to be as volatile as RhI3) leaves as fast as its vapour pressure in the model allows at 550 to 625 °C in r²SCAN+rVV10; 525 °C in optB88-vdW. That rate is an upper bound, and the pressure can be several powers of ten off, so any etching, onset or end of growth there is unsure.", "rev-vdW-DF2": 648.0, "r²SCAN+rVV10": 698.0, "optB88-vdW": 623.0, "RPBE": 548.0}], "agreement": {"all methods but RPBE": {"on_each_member's_sign": {"agree": 11, "disagree": 0}, "on_each_pair's_order": {"agree": 42, "disagree": 0, "too_close_to_tell": 13}}, "all methods": {"on_each_member's_sign": {"agree": 11, "disagree": 0}, "on_each_pair's_order": {"agree": 35, "disagree": 7, "too_close_to_tell": 13}}, "rev-vdW-DF2 against optB88-vdW": {"on_each_member's_sign": {"agree": 11, "disagree": 0}, "on_each_pair's_order": {"agree": 43, "disagree": 0, "too_close_to_tell": 12}, "mean_difference": 31.8, "mean_absolute_difference_as_percent_of_the_mean_size": 6.0, "mean_absolute_difference_in_changes_between_members_as_percent_of_their_mean_size": 24.7}, "r²SCAN+rVV10 against optB88-vdW": {"on_each_member's_sign": {"agree": 11, "disagree": 0}, "on_each_pair's_order": {"agree": 44, "disagree": 0, "too_close_to_tell": 11}, "mean_difference": 61.4, "mean_absolute_difference_as_percent_of_the_mean_size": 11.5, "mean_absolute_difference_in_changes_between_members_as_percent_of_their_mean_size": 30.3}, "RPBE against optB88-vdW": {"on_each_member's_sign": {"agree": 7, "disagree": 0}, "on_each_pair's_order": {"agree": 9, "disagree": 7, "too_close_to_tell": 5}, "mean_difference": -111.0, "mean_absolute_difference_as_percent_of_the_mean_size": 21.0, "mean_absolute_difference_in_changes_between_members_as_percent_of_their_mean_size": 98.2}}}, {"quantity": "the lowest temperature at which one dose of the precursor by itself leaves a C atom a nm² in broken ligands, in K", "methods_and_checks": ["Our own mean-field simulations of thermal ALD on one face of the film, every 25 °C from 50 to 650 °C, with rate constants from plane-wave DFT: rev-vdW-DF2's structures and vibrations, and each functional's single points. Doses are 10 Pa of the precursor for 2 s and 100 Pa of each co-reactant for 10 s. optB88-vdW is close kin to rev-vdW-DF2, and RPBE has no dispersion, which can give a molecule a false barrier to landing. The model has only the film's own surface and buries free carbon only where a quantity says so, so it can miss the decomposition that ends a real window. It assumes that by-products never return, so that an uphill cycle can run, that a dose of Si or B limits itself, and that just one layer of a compound film can react in a cycle, and mixes freely. It also assumes that H and a co-reactant's own species don't crowd the precursor's, though in DFT's layers they do. Many windows rest on that, so a note gives rev-vdW-DF2's value with shared crowding where it differs. Each cycle has its own list of steps, whose choice can change a carbon-bearing precursor's growth hundreds of times, and decide whether there is any. A full layer can jam, since a step's products need their whole size in it, which can give a false lack of growth. Growth can be very sensitive to those sizes: making one residue 7% smaller cut one cycle's a hundredfold, and giving fragments that differ only in H their own sizes, in place of one, moved some onsets by over 200 K, in several functionals alike. Growth counts as the film's where it's near its composition, the precursor doesn't go on depositing with its residues, and no one foreign solid stays favoured, with over one atom a nm² of its foreign elements on the face, through all the doses (in unlimited growth, the precursor's) of the last cycle, or of most of the last ones where they swing. One usually is after some dose, so a real film may be impure. Growth doesn't count as self-limited where a longer dose of the precursor, or of a co-reactant with Al or Zn, was found to raise the deposit steeply, to several layers. All four functionals put every checked deposition from a halide, a carbonyl or RuO4 too far uphill, by about half of its enthalpy's mean size, so a lack of growth, or etching, may be false even where they agree. This model missed our pass mark against published processes (70% of each outcome right, and temperatures within 50 K, better than guessing their median and 75% in order). So did an earlier version, whose cases guided its changes. It ran at its own doses, on flat faces, and is fitted to no case, but wasn't built blind to any. Growth counted, self-limited or not, at any temperature that the paper tried, unless one foreign solid stayed favoured. The figures are rev-vdW-DF2's. Its new cases are too few for a pass. Of 6 processes that grew the metal, it grew it in 3, but all of those are just old cases with one more dose. In 6 that grew an oxide or a nitride, it grew no metal, but nothing else either. For 7 precursors, its temperatures of decomposition were a mean 219 K from the published ones (42% of the absolute temperature; +162 K with its sign), or 120 K (23%; +40 K) if their carbon can become graphite, against 85 K for guessing their median. Many of the published ones are only upper bounds, and one is disputed. On the old cases, which are no test of the changes, it grew the metal in 19 of the 24 that did (RPBE in 4, and rev-vdW-DF2 in 2 if every adsorbate crowds every other), and wrongly in 3 of the 11 that didn't. It was off by 78 K (16%; +58 K) in 18 lowest reported temperatures of growth, against 47 K for guessing, and by 267 K (50%; +255 K) in 8 of decomposition, or 126 K (24%; +37 K) with graphite, against 86 K. Temperatures outside 50 to 650 °C count as those ends, and without graphite 9 of the 15 precursors didn't decompose below 650 °C. Most of the processes that grew the metal burn the ligands of Ru, Rh or Ir, and none confirms the model's growth from a chloride, or of a silicide or an aluminide. The model also missed our pass mark on published processes for Co, Cu, Ni, Pt, W and four nitrides, with no silicide or aluminide among them. They were listed beforehand, but the model was then changed after runs on closely related cycles, and a few weren't calculated. In rev-vdW-DF2 it grew the metal in 13 of 15 that did (7 if every adsorbate crowds every other, and 4 in RPBE), though two of those were only a Cu precursor's own decomposition. The count stayed at 13 until more of nitrogen's steps were added, which made it 14, but that came after these results had been seen, so the gain is no test. It grew the metal in just 2 of 12 more that had been set aside as poorer tests. It grew a conducting nitride in 2 of 10 that did, and only from 450 °C. Of 28 that gave an oxide, another nitride or nothing, it wrongly grew the conductor in 11 (4 with that crowding), and nothing in 14. With O₂ or O₃ as the only co-reactant, all 12 processes of Co, Cu, Ni and W really gave oxides, but it gave the metal in 7. It was off by a mean 122 K (23% of the absolute temperature; +89 K with its sign) in 11 lowest reported temperatures of growth, most of all on the nitrides, against 79 K for guessing their median. In 11 temperatures of decomposition, many only bounds and none on Cu or Ni, it was off by 264 K (51%; +264 K), or 135 K (26%; +84 K) with graphite, against 66 K. Those figures count as 650 °C the 2 that didn't grow below that, and the 7 that didn't decompose (1 with graphite)."], "members": [{"member": "Rh(C2H4)2(acac)", "note": "None up to 923 K in RPBE. Perhaps lower in rev-vdW-DF2, r²SCAN+rVV10 and optB88-vdW. The precursor's carbon has no sink in the model's main runs, so any that stays shuts the face, and limits the growth by assumption. A lack of deposition by the precursor alone, or a window's upper end, is therefore no sign that it's stable. In the other limit, if its carbon can also become graphite with no barrier, which may be too easy, the precursor alone first goes on depositing at 150 °C in rev-vdW-DF2. Only bare C atoms and chains become graphite, so any other fragments can jam the face, and delay that by over 100 K.", "rev-vdW-DF2": 323.0, "r²SCAN+rVV10": 323.0, "optB88-vdW": 323.0}, {"member": "Rh(C2H4)2Cp", "note": "None up to 923 K in RPBE. Perhaps lower in rev-vdW-DF2, r²SCAN+rVV10 and optB88-vdW. The precursor's carbon has no sink in the model's main runs, so any that stays shuts the face, and limits the growth by assumption. A lack of deposition by the precursor alone, or a window's upper end, is therefore no sign that it's stable. In the other limit, if its carbon can also become graphite with no barrier, which may be too easy, the precursor alone first goes on depositing at 350 °C in rev-vdW-DF2. Only bare C atoms and chains become graphite, so any other fragments can jam the face, and delay that by over 100 K.", "rev-vdW-DF2": 323.0, "r²SCAN+rVV10": 323.0, "optB88-vdW": 323.0}, {"member": "Rh(CH2CHCH2)(CO)2", "note": "Perhaps lower in rev-vdW-DF2, r²SCAN+rVV10, optB88-vdW and RPBE. The precursor's carbon has no sink in the model's main runs, so any that stays shuts the face, and limits the growth by assumption. A lack of deposition by the precursor alone, or a window's upper end, is therefore no sign that it's stable. In the other limit, if its carbon can also become graphite with no barrier, which may be too easy, the precursor alone first goes on depositing at 200 °C in rev-vdW-DF2. Only bare C atoms and chains become graphite, so any other fragments can jam the face, and delay that by over 100 K.", "rev-vdW-DF2": 323.0, "r²SCAN+rVV10": 323.0, "optB88-vdW": 323.0, "RPBE": 323.0}, {"member": "Rh(CH2CHCH2)3", "note": "Perhaps lower in rev-vdW-DF2, r²SCAN+rVV10, optB88-vdW and RPBE. As the precursor lands, a ligand already lets go of much of its hold on the metal, so its binding includes that, and its first barriers aren't those of the whole molecule. Whether a search finds such a form is partly chance, and can make similar precursors' binding differ by over 2 eV. The precursor's carbon has no sink in the model's main runs, so any that stays shuts the face, and limits the growth by assumption. A lack of deposition by the precursor alone, or a window's upper end, is therefore no sign that it's stable. In the other limit, if its carbon can also become graphite with no barrier, which may be too easy, the precursor alone first goes on depositing at 175 °C in rev-vdW-DF2. Only bare C atoms and chains become graphite, so any other fragments can jam the face, and delay that by over 100 K.", "rev-vdW-DF2": 323.0, "r²SCAN+rVV10": 323.0, "optB88-vdW": 323.0, "RPBE": 323.0}, {"member": "Rh(CH2CHCHCH2)Cp", "note": "Perhaps lower in rev-vdW-DF2, r²SCAN+rVV10, optB88-vdW and RPBE. As the precursor lands, a ligand already lets go of much of its hold on the metal, so its binding includes that, and its first barriers aren't those of the whole molecule. Whether a search finds such a form is partly chance, and can make similar precursors' binding differ by over 2 eV. The precursor's carbon has no sink in the model's main runs, so any that stays shuts the face, and limits the growth by assumption. A lack of deposition by the precursor alone, or a window's upper end, is therefore no sign that it's stable. In the other limit, if its carbon can also become graphite with no barrier, which may be too easy, the precursor alone first goes on depositing at 450 °C in rev-vdW-DF2. Only bare C atoms and chains become graphite, so any other fragments can jam the face, and delay that by over 100 K.", "rev-vdW-DF2": 323.0, "r²SCAN+rVV10": 323.0, "optB88-vdW": 323.0, "RPBE": 323.0}, {"member": "Rh(EtCp)(CO)2", "note": "Perhaps lower in rev-vdW-DF2, r²SCAN+rVV10, optB88-vdW and RPBE. The precursor's carbon has no sink in the model's main runs, so any that stays shuts the face, and limits the growth by assumption. A lack of deposition by the precursor alone, or a window's upper end, is therefore no sign that it's stable. In the other limit, if its carbon can also become graphite with no barrier, which may be too easy, the precursor alone first goes on depositing at 325 °C in rev-vdW-DF2. Only bare C atoms and chains become graphite, so any other fragments can jam the face, and delay that by over 100 K.", "rev-vdW-DF2": 323.0, "r²SCAN+rVV10": 323.0, "optB88-vdW": 323.0, "RPBE": 323.0}, {"member": "Rh(EtCp)(chd)", "note": "None up to 923 K in RPBE. Perhaps lower in rev-vdW-DF2, r²SCAN+rVV10 and optB88-vdW. The precursor's carbon has no sink in the model's main runs, so any that stays shuts the face, and limits the growth by assumption. A lack of deposition by the precursor alone, or a window's upper end, is therefore no sign that it's stable. In the other limit, if its carbon can also become graphite with no barrier, which may be too easy, the precursor alone first goes on depositing at 325 °C in rev-vdW-DF2. Only bare C atoms and chains become graphite, so any other fragments can jam the face, and delay that by over 100 K.", "rev-vdW-DF2": 323.0, "r²SCAN+rVV10": 323.0, "optB88-vdW": 323.0}, {"member": "Rh(EtCp)(cod)", "note": "None up to 923 K in RPBE. Perhaps lower in rev-vdW-DF2, r²SCAN+rVV10 and optB88-vdW. The precursor's carbon has no sink in the model's main runs, so any that stays shuts the face, and limits the growth by assumption. A lack of deposition by the precursor alone, or a window's upper end, is therefore no sign that it's stable. In the other limit, if its carbon can also become graphite with no barrier, which may be too easy, the precursor alone first goes on depositing at 325 °C in rev-vdW-DF2. Only bare C atoms and chains become graphite, so any other fragments can jam the face, and delay that by over 100 K.", "rev-vdW-DF2": 323.0, "r²SCAN+rVV10": 323.0, "optB88-vdW": 323.0}, {"member": "Rh(Me-amd)(CO)2", "note": "Perhaps lower in rev-vdW-DF2, r²SCAN+rVV10, optB88-vdW and RPBE. The precursor's carbon has no sink in the model's main runs, so any that stays shuts the face, and limits the growth by assumption. A lack of deposition by the precursor alone, or a window's upper end, is therefore no sign that it's stable. In the other limit, if its carbon can also become graphite with no barrier, which may be too easy, the precursor alone first goes on depositing at 275 °C in rev-vdW-DF2. Only bare C atoms and chains become graphite, so any other fragments can jam the face, and delay that by over 100 K.", "rev-vdW-DF2": 323.0, "r²SCAN+rVV10": 323.0, "optB88-vdW": 323.0, "RPBE": 323.0}, {"member": "Rh(MeCp)(chd)", "note": "None up to 923 K in RPBE. Perhaps lower in rev-vdW-DF2, r²SCAN+rVV10 and optB88-vdW. The precursor's carbon has no sink in the model's main runs, so any that stays shuts the face, and limits the growth by assumption. A lack of deposition by the precursor alone, or a window's upper end, is therefore no sign that it's stable. In the other limit, if its carbon can also become graphite with no barrier, which may be too easy, the precursor alone first goes on depositing at 375 °C in rev-vdW-DF2. Only bare C atoms and chains become graphite, so any other fragments can jam the face, and delay that by over 100 K.", "rev-vdW-DF2": 323.0, "r²SCAN+rVV10": 323.0, "optB88-vdW": 323.0}, {"member": "Rh(acac)(CO)2", "note": "Perhaps lower in rev-vdW-DF2, r²SCAN+rVV10, optB88-vdW and RPBE. The precursor's carbon has no sink in the model's main runs, so any that stays shuts the face, and limits the growth by assumption. A lack of deposition by the precursor alone, or a window's upper end, is therefore no sign that it's stable. In the other limit, if its carbon can also become graphite with no barrier, which may be too easy, the precursor alone first goes on depositing at 150 °C in rev-vdW-DF2. Only bare C atoms and chains become graphite, so any other fragments can jam the face, and delay that by over 100 K.", "rev-vdW-DF2": 323.0, "r²SCAN+rVV10": 323.0, "optB88-vdW": 323.0, "RPBE": 323.0}, {"member": "Rh(acac)(cod)", "note": "None up to 923 K in RPBE. Perhaps lower in rev-vdW-DF2, r²SCAN+rVV10 and optB88-vdW. The precursor's carbon has no sink in the model's main runs, so any that stays shuts the face, and limits the growth by assumption. A lack of deposition by the precursor alone, or a window's upper end, is therefore no sign that it's stable. In the other limit, if its carbon can also become graphite with no barrier, which may be too easy, the precursor alone first goes on depositing at 375 °C in rev-vdW-DF2. Only bare C atoms and chains become graphite, so any other fragments can jam the face, and delay that by over 100 K.", "rev-vdW-DF2": 323.0, "r²SCAN+rVV10": 323.0, "optB88-vdW": 323.0}, {"member": "Rh(acac)3", "note": "None up to 923 K in RPBE. Perhaps lower in rev-vdW-DF2, r²SCAN+rVV10 and optB88-vdW. The precursor's carbon has no sink in the model's main runs, so any that stays shuts the face, and limits the growth by assumption. A lack of deposition by the precursor alone, or a window's upper end, is therefore no sign that it's stable. In the other limit, if its carbon can also become graphite with no barrier, which may be too easy, the precursor alone first goes on depositing at 225 °C in rev-vdW-DF2. Only bare C atoms and chains become graphite, so any other fragments can jam the face, and delay that by over 100 K.", "rev-vdW-DF2": 323.0, "r²SCAN+rVV10": 323.0, "optB88-vdW": 323.0}, {"member": "Rh(cod)Cp", "note": "None up to 923 K in RPBE. Perhaps lower in rev-vdW-DF2, r²SCAN+rVV10 and optB88-vdW. The precursor's carbon has no sink in the model's main runs, so any that stays shuts the face, and limits the growth by assumption. A lack of deposition by the precursor alone, or a window's upper end, is therefore no sign that it's stable. In the other limit, if its carbon can also become graphite with no barrier, which may be too easy, the precursor alone first goes on depositing at 375 °C in rev-vdW-DF2. Only bare C atoms and chains become graphite, so any other fragments can jam the face, and delay that by over 100 K.", "rev-vdW-DF2": 323.0, "r²SCAN+rVV10": 323.0, "optB88-vdW": 323.0}, {"member": "Rh(hfac)(CO)2", "note": "Perhaps lower in rev-vdW-DF2 and optB88-vdW. The precursor's carbon has no sink in the model's main runs, so any that stays shuts the face, and limits the growth by assumption. A lack of deposition by the precursor alone, or a window's upper end, is therefore no sign that it's stable. In the other limit, if its carbon can also become graphite with no barrier, which may be too easy, the precursor alone still stops up to 650 °C in rev-vdW-DF2. Other residues, or fragments that don't reach bare C, can still shut the face, so that is no sign of stability either.", "rev-vdW-DF2": 323.0, "r²SCAN+rVV10": 348.0, "optB88-vdW": 323.0, "RPBE": 498.0}, {"member": "RhCp(CO)2", "note": "With shared crowding, 373 K. The precursor's carbon has no sink in the model's main runs, so any that stays shuts the face, and limits the growth by assumption. A lack of deposition by the precursor alone, or a window's upper end, is therefore no sign that it's stable. In the other limit, if its carbon can also become graphite with no barrier, which may be too easy, the precursor alone first goes on depositing at 400 °C in rev-vdW-DF2. Only bare C atoms and chains become graphite, so any other fragments can jam the face, and delay that by over 100 K.", "rev-vdW-DF2": 348.0, "r²SCAN+rVV10": 348.0, "optB88-vdW": 373.0, "RPBE": 373.0}, {"member": "RhH(CO)4", "note": "None up to 923 K in rev-vdW-DF2, r²SCAN+rVV10, optB88-vdW and RPBE. The precursor's carbon has no sink in the model's main runs, so any that stays shuts the face, and limits the growth by assumption. A lack of deposition by the precursor alone, or a window's upper end, is therefore no sign that it's stable. In the other limit, if its carbon can also become graphite with no barrier, which may be too easy, the precursor alone first goes on depositing at 75 °C in rev-vdW-DF2. Only bare C atoms and chains become graphite, so any other fragments can jam the face, and delay that by over 100 K."}, {"member": "[RhCl(CO)2]2", "note": "None up to 923 K in rev-vdW-DF2, r²SCAN+rVV10, optB88-vdW and RPBE. The precursor's carbon has no sink in the model's main runs, so any that stays shuts the face, and limits the growth by assumption. A lack of deposition by the precursor alone, or a window's upper end, is therefore no sign that it's stable. In the other limit, if its carbon can also become graphite with no barrier, which may be too easy, the precursor alone first goes on depositing at 250 °C in rev-vdW-DF2. Only bare C atoms and chains become graphite, so any other fragments can jam the face, and delay that by over 100 K. RhCl3 (which is assumed to be as volatile as RhI3) leaves as fast as its vapour pressure in the model allows at 475 to 650 °C in rev-vdW-DF2; 550 to 650 °C in r²SCAN+rVV10; 525 to 650 °C in optB88-vdW. That rate is an upper bound, and the pressure can be several powers of ten off, so any etching, onset or end of growth there is unsure."}], "agreement": {"all methods but RPBE": {"on_each_member's_sign": {"agree": 16, "disagree": 0}, "on_each_pair's_order": {"agree": 0, "disagree": 0, "too_close_to_tell": 120}}, "all methods": {"on_each_member's_sign": {"agree": 16, "disagree": 0}, "on_each_pair's_order": {"agree": 0, "disagree": 1, "too_close_to_tell": 119}}, "r²SCAN+rVV10 against rev-vdW-DF2": {"on_each_member's_sign": {"agree": 16, "disagree": 0}, "on_each_pair's_order": {"agree": 0, "disagree": 0, "too_close_to_tell": 120}, "mean_difference": 1.56, "mean_absolute_difference_as_percent_of_the_mean_size": 0.5, "mean_absolute_difference_in_changes_between_members_as_percent_of_their_mean_size": null}, "optB88-vdW against rev-vdW-DF2": {"on_each_member's_sign": {"agree": 16, "disagree": 0}, "on_each_pair's_order": {"agree": 0, "disagree": 0, "too_close_to_tell": 120}, "mean_difference": 1.56, "mean_absolute_difference_as_percent_of_the_mean_size": 0.5, "mean_absolute_difference_in_changes_between_members_as_percent_of_their_mean_size": null}, "RPBE against rev-vdW-DF2": {"on_each_member's_sign": {"agree": 8, "disagree": 0}, "on_each_pair's_order": {"agree": 0, "disagree": 0, "too_close_to_tell": 28}, "mean_absolute_difference_as_percent_of_the_mean_size": 7.7, "mean_absolute_difference_in_changes_between_members_as_percent_of_their_mean_size": null}}}, {"quantity": "the lowest temperature at which the precursor by itself goes on depositing if its carbon can also become graphite with no barrier, in K", "methods_and_checks": ["Our own mean-field simulations of thermal ALD on one face of the film, every 25 °C from 50 to 650 °C, with rate constants from plane-wave DFT: rev-vdW-DF2's structures and vibrations, and each functional's single points. Doses are 10 Pa of the precursor for 2 s and 100 Pa of each co-reactant for 10 s. optB88-vdW is close kin to rev-vdW-DF2, and RPBE has no dispersion, which can give a molecule a false barrier to landing. The model has only the film's own surface and buries free carbon only where a quantity says so, so it can miss the decomposition that ends a real window. It assumes that by-products never return, so that an uphill cycle can run, that a dose of Si or B limits itself, and that just one layer of a compound film can react in a cycle, and mixes freely. It also assumes that H and a co-reactant's own species don't crowd the precursor's, though in DFT's layers they do. Many windows rest on that, so a note gives rev-vdW-DF2's value with shared crowding where it differs. Each cycle has its own list of steps, whose choice can change a carbon-bearing precursor's growth hundreds of times, and decide whether there is any. A full layer can jam, since a step's products need their whole size in it, which can give a false lack of growth. Growth can be very sensitive to those sizes: making one residue 7% smaller cut one cycle's a hundredfold, and giving fragments that differ only in H their own sizes, in place of one, moved some onsets by over 200 K, in several functionals alike. Growth counts as the film's where it's near its composition, the precursor doesn't go on depositing with its residues, and no one foreign solid stays favoured, with over one atom a nm² of its foreign elements on the face, through all the doses (in unlimited growth, the precursor's) of the last cycle, or of most of the last ones where they swing. One usually is after some dose, so a real film may be impure. Growth doesn't count as self-limited where a longer dose of the precursor, or of a co-reactant with Al or Zn, was found to raise the deposit steeply, to several layers. All four functionals put every checked deposition from a halide, a carbonyl or RuO4 too far uphill, by about half of its enthalpy's mean size, so a lack of growth, or etching, may be false even where they agree. This model missed our pass mark against published processes (70% of each outcome right, and temperatures within 50 K, better than guessing their median and 75% in order). So did an earlier version, whose cases guided its changes. It ran at its own doses, on flat faces, and is fitted to no case, but wasn't built blind to any. Growth counted, self-limited or not, at any temperature that the paper tried, unless one foreign solid stayed favoured. The figures are rev-vdW-DF2's. Its new cases are too few for a pass. Of 6 processes that grew the metal, it grew it in 3, but all of those are just old cases with one more dose. In 6 that grew an oxide or a nitride, it grew no metal, but nothing else either. For 7 precursors, its temperatures of decomposition were a mean 219 K from the published ones (42% of the absolute temperature; +162 K with its sign), or 120 K (23%; +40 K) if their carbon can become graphite, against 85 K for guessing their median. Many of the published ones are only upper bounds, and one is disputed. On the old cases, which are no test of the changes, it grew the metal in 19 of the 24 that did (RPBE in 4, and rev-vdW-DF2 in 2 if every adsorbate crowds every other), and wrongly in 3 of the 11 that didn't. It was off by 78 K (16%; +58 K) in 18 lowest reported temperatures of growth, against 47 K for guessing, and by 267 K (50%; +255 K) in 8 of decomposition, or 126 K (24%; +37 K) with graphite, against 86 K. Temperatures outside 50 to 650 °C count as those ends, and without graphite 9 of the 15 precursors didn't decompose below 650 °C. Most of the processes that grew the metal burn the ligands of Ru, Rh or Ir, and none confirms the model's growth from a chloride, or of a silicide or an aluminide. The model also missed our pass mark on published processes for Co, Cu, Ni, Pt, W and four nitrides, with no silicide or aluminide among them. They were listed beforehand, but the model was then changed after runs on closely related cycles, and a few weren't calculated. In rev-vdW-DF2 it grew the metal in 13 of 15 that did (7 if every adsorbate crowds every other, and 4 in RPBE), though two of those were only a Cu precursor's own decomposition. The count stayed at 13 until more of nitrogen's steps were added, which made it 14, but that came after these results had been seen, so the gain is no test. It grew the metal in just 2 of 12 more that had been set aside as poorer tests. It grew a conducting nitride in 2 of 10 that did, and only from 450 °C. Of 28 that gave an oxide, another nitride or nothing, it wrongly grew the conductor in 11 (4 with that crowding), and nothing in 14. With O₂ or O₃ as the only co-reactant, all 12 processes of Co, Cu, Ni and W really gave oxides, but it gave the metal in 7. It was off by a mean 122 K (23% of the absolute temperature; +89 K with its sign) in 11 lowest reported temperatures of growth, most of all on the nitrides, against 79 K for guessing their median. In 11 temperatures of decomposition, many only bounds and none on Cu or Ni, it was off by 264 K (51%; +264 K), or 135 K (26%; +84 K) with graphite, against 66 K. Those figures count as 650 °C the 2 that didn't grow below that, and the 7 that didn't decompose (1 with graphite)."], "members": [{"member": "Rh(C2H4)2(acac)", "note": "No temperature can be given in RPBE. The precursor's carbon has no sink in the model's main runs, so any that stays shuts the face, and limits the growth by assumption. A lack of deposition by the precursor alone, or a window's upper end, is therefore no sign that it's stable. In the other limit, if its carbon can also become graphite with no barrier, which may be too easy, the precursor alone first goes on depositing at 150 °C in rev-vdW-DF2. Only bare C atoms and chains become graphite, so any other fragments can jam the face, and delay that by over 100 K.", "rev-vdW-DF2": 423.0, "r²SCAN+rVV10": 448.0, "optB88-vdW": 423.0}, {"member": "Rh(C2H4)2Cp", "note": "No temperature can be given in RPBE. The precursor's carbon has no sink in the model's main runs, so any that stays shuts the face, and limits the growth by assumption. A lack of deposition by the precursor alone, or a window's upper end, is therefore no sign that it's stable. In the other limit, if its carbon can also become graphite with no barrier, which may be too easy, the precursor alone first goes on depositing at 350 °C in rev-vdW-DF2. Only bare C atoms and chains become graphite, so any other fragments can jam the face, and delay that by over 100 K.", "rev-vdW-DF2": 623.0, "r²SCAN+rVV10": 648.0, "optB88-vdW": 648.0}, {"member": "Rh(CH2CHCH2)(CO)2", "note": "The precursor's carbon has no sink in the model's main runs, so any that stays shuts the face, and limits the growth by assumption. A lack of deposition by the precursor alone, or a window's upper end, is therefore no sign that it's stable. In the other limit, if its carbon can also become graphite with no barrier, which may be too easy, the precursor alone first goes on depositing at 200 °C in rev-vdW-DF2. Only bare C atoms and chains become graphite, so any other fragments can jam the face, and delay that by over 100 K.", "rev-vdW-DF2": 473.0, "r²SCAN+rVV10": 498.0, "optB88-vdW": 448.0, "RPBE": 448.0}, {"member": "Rh(CH2CHCH2)3", "note": "As the precursor lands, a ligand already lets go of much of its hold on the metal, so its binding includes that, and its first barriers aren't those of the whole molecule. Whether a search finds such a form is partly chance, and can make similar precursors' binding differ by over 2 eV. The precursor's carbon has no sink in the model's main runs, so any that stays shuts the face, and limits the growth by assumption. A lack of deposition by the precursor alone, or a window's upper end, is therefore no sign that it's stable. In the other limit, if its carbon can also become graphite with no barrier, which may be too easy, the precursor alone first goes on depositing at 175 °C in rev-vdW-DF2. Only bare C atoms and chains become graphite, so any other fragments can jam the face, and delay that by over 100 K.", "rev-vdW-DF2": 448.0, "r²SCAN+rVV10": 473.0, "optB88-vdW": 448.0, "RPBE": 423.0}, {"member": "Rh(CH2CHCHCH2)Cp", "note": "As the precursor lands, a ligand already lets go of much of its hold on the metal, so its binding includes that, and its first barriers aren't those of the whole molecule. Whether a search finds such a form is partly chance, and can make similar precursors' binding differ by over 2 eV. The precursor's carbon has no sink in the model's main runs, so any that stays shuts the face, and limits the growth by assumption. A lack of deposition by the precursor alone, or a window's upper end, is therefore no sign that it's stable. In the other limit, if its carbon can also become graphite with no barrier, which may be too easy, the precursor alone first goes on depositing at 450 °C in rev-vdW-DF2. Only bare C atoms and chains become graphite, so any other fragments can jam the face, and delay that by over 100 K.", "rev-vdW-DF2": 723.0, "r²SCAN+rVV10": 773.0, "optB88-vdW": 723.0, "RPBE": 648.0}, {"member": "Rh(EtCp)(CO)2", "note": "With shared crowding, 498 K. The precursor's carbon has no sink in the model's main runs, so any that stays shuts the face, and limits the growth by assumption. A lack of deposition by the precursor alone, or a window's upper end, is therefore no sign that it's stable. In the other limit, if its carbon can also become graphite with no barrier, which may be too easy, the precursor alone first goes on depositing at 325 °C in rev-vdW-DF2. Only bare C atoms and chains become graphite, so any other fragments can jam the face, and delay that by over 100 K.", "rev-vdW-DF2": 598.0, "r²SCAN+rVV10": 648.0, "optB88-vdW": 498.0, "RPBE": 348.0}, {"member": "Rh(EtCp)(chd)", "note": "No temperature can be given in RPBE. The precursor's carbon has no sink in the model's main runs, so any that stays shuts the face, and limits the growth by assumption. A lack of deposition by the precursor alone, or a window's upper end, is therefore no sign that it's stable. In the other limit, if its carbon can also become graphite with no barrier, which may be too easy, the precursor alone first goes on depositing at 325 °C in rev-vdW-DF2. Only bare C atoms and chains become graphite, so any other fragments can jam the face, and delay that by over 100 K.", "rev-vdW-DF2": 598.0, "r²SCAN+rVV10": 623.0, "optB88-vdW": 598.0}, {"member": "Rh(EtCp)(cod)", "note": "No temperature can be given in RPBE. The precursor's carbon has no sink in the model's main runs, so any that stays shuts the face, and limits the growth by assumption. A lack of deposition by the precursor alone, or a window's upper end, is therefore no sign that it's stable. In the other limit, if its carbon can also become graphite with no barrier, which may be too easy, the precursor alone first goes on depositing at 325 °C in rev-vdW-DF2. Only bare C atoms and chains become graphite, so any other fragments can jam the face, and delay that by over 100 K.", "rev-vdW-DF2": 598.0, "r²SCAN+rVV10": 623.0, "optB88-vdW": 623.0}, {"member": "Rh(Me-amd)(CO)2", "note": "The precursor's carbon has no sink in the model's main runs, so any that stays shuts the face, and limits the growth by assumption. A lack of deposition by the precursor alone, or a window's upper end, is therefore no sign that it's stable. In the other limit, if its carbon can also become graphite with no barrier, which may be too easy, the precursor alone first goes on depositing at 275 °C in rev-vdW-DF2. Only bare C atoms and chains become graphite, so any other fragments can jam the face, and delay that by over 100 K.", "rev-vdW-DF2": 548.0, "r²SCAN+rVV10": 573.0, "optB88-vdW": 548.0, "RPBE": 373.0}, {"member": "Rh(MeCp)(chd)", "note": "No temperature can be given in RPBE. The precursor's carbon has no sink in the model's main runs, so any that stays shuts the face, and limits the growth by assumption. A lack of deposition by the precursor alone, or a window's upper end, is therefore no sign that it's stable. In the other limit, if its carbon can also become graphite with no barrier, which may be too easy, the precursor alone first goes on depositing at 375 °C in rev-vdW-DF2. Only bare C atoms and chains become graphite, so any other fragments can jam the face, and delay that by over 100 K.", "rev-vdW-DF2": 648.0, "r²SCAN+rVV10": 673.0, "optB88-vdW": 648.0}, {"member": "Rh(acac)(CO)2", "note": "The precursor's carbon has no sink in the model's main runs, so any that stays shuts the face, and limits the growth by assumption. A lack of deposition by the precursor alone, or a window's upper end, is therefore no sign that it's stable. In the other limit, if its carbon can also become graphite with no barrier, which may be too easy, the precursor alone first goes on depositing at 150 °C in rev-vdW-DF2. Only bare C atoms and chains become graphite, so any other fragments can jam the face, and delay that by over 100 K.", "rev-vdW-DF2": 423.0, "r²SCAN+rVV10": 448.0, "optB88-vdW": 423.0, "RPBE": 423.0}, {"member": "Rh(acac)(cod)", "note": "No temperature can be given in RPBE. The precursor's carbon has no sink in the model's main runs, so any that stays shuts the face, and limits the growth by assumption. A lack of deposition by the precursor alone, or a window's upper end, is therefore no sign that it's stable. In the other limit, if its carbon can also become graphite with no barrier, which may be too easy, the precursor alone first goes on depositing at 375 °C in rev-vdW-DF2. Only bare C atoms and chains become graphite, so any other fragments can jam the face, and delay that by over 100 K.", "rev-vdW-DF2": 648.0, "r²SCAN+rVV10": 673.0, "optB88-vdW": 723.0}, {"member": "Rh(acac)3", "note": "No temperature can be given in RPBE. The precursor's carbon has no sink in the model's main runs, so any that stays shuts the face, and limits the growth by assumption. A lack of deposition by the precursor alone, or a window's upper end, is therefore no sign that it's stable. In the other limit, if its carbon can also become graphite with no barrier, which may be too easy, the precursor alone first goes on depositing at 225 °C in rev-vdW-DF2. Only bare C atoms and chains become graphite, so any other fragments can jam the face, and delay that by over 100 K.", "rev-vdW-DF2": 498.0, "r²SCAN+rVV10": 498.0, "optB88-vdW": 473.0}, {"member": "Rh(cod)Cp", "note": "No temperature can be given in RPBE. The precursor's carbon has no sink in the model's main runs, so any that stays shuts the face, and limits the growth by assumption. A lack of deposition by the precursor alone, or a window's upper end, is therefore no sign that it's stable. In the other limit, if its carbon can also become graphite with no barrier, which may be too easy, the precursor alone first goes on depositing at 375 °C in rev-vdW-DF2. Only bare C atoms and chains become graphite, so any other fragments can jam the face, and delay that by over 100 K.", "rev-vdW-DF2": 648.0, "r²SCAN+rVV10": 673.0, "optB88-vdW": 673.0}, {"member": "Rh(hfac)(CO)2", "note": "No temperature can be given in rev-vdW-DF2, r²SCAN+rVV10, optB88-vdW and RPBE. The precursor's carbon has no sink in the model's main runs, so any that stays shuts the face, and limits the growth by assumption. A lack of deposition by the precursor alone, or a window's upper end, is therefore no sign that it's stable. In the other limit, if its carbon can also become graphite with no barrier, which may be too easy, the precursor alone still stops up to 650 °C in rev-vdW-DF2. Other residues, or fragments that don't reach bare C, can still shut the face, so that is no sign of stability either."}, {"member": "RhCp(CO)2", "note": "The precursor's carbon has no sink in the model's main runs, so any that stays shuts the face, and limits the growth by assumption. A lack of deposition by the precursor alone, or a window's upper end, is therefore no sign that it's stable. In the other limit, if its carbon can also become graphite with no barrier, which may be too easy, the precursor alone first goes on depositing at 400 °C in rev-vdW-DF2. Only bare C atoms and chains become graphite, so any other fragments can jam the face, and delay that by over 100 K.", "rev-vdW-DF2": 673.0, "r²SCAN+rVV10": 673.0, "optB88-vdW": 673.0, "RPBE": 598.0}, {"member": "RhH(CO)4", "note": "Perhaps lower in optB88-vdW and RPBE. The precursor's carbon has no sink in the model's main runs, so any that stays shuts the face, and limits the growth by assumption. A lack of deposition by the precursor alone, or a window's upper end, is therefore no sign that it's stable. In the other limit, if its carbon can also become graphite with no barrier, which may be too easy, the precursor alone first goes on depositing at 75 °C in rev-vdW-DF2. Only bare C atoms and chains become graphite, so any other fragments can jam the face, and delay that by over 100 K.", "rev-vdW-DF2": 348.0, "r²SCAN+rVV10": 373.0, "optB88-vdW": 323.0, "RPBE": 323.0}, {"member": "[RhCl(CO)2]2", "note": "The precursor's carbon has no sink in the model's main runs, so any that stays shuts the face, and limits the growth by assumption. A lack of deposition by the precursor alone, or a window's upper end, is therefore no sign that it's stable. In the other limit, if its carbon can also become graphite with no barrier, which may be too easy, the precursor alone first goes on depositing at 250 °C in rev-vdW-DF2. Only bare C atoms and chains become graphite, so any other fragments can jam the face, and delay that by over 100 K. RhCl3 (which is assumed to be as volatile as RhI3) leaves as fast as its vapour pressure in the model allows at 475 to 650 °C in rev-vdW-DF2; 550 to 650 °C in r²SCAN+rVV10; 525 to 650 °C in optB88-vdW. That rate is an upper bound, and the pressure can be several powers of ten off, so any etching, onset or end of growth there is unsure.", "rev-vdW-DF2": 523.0, "r²SCAN+rVV10": 573.0, "optB88-vdW": 523.0, "RPBE": 423.0}], "agreement": {"all methods but RPBE": {"on_each_member's_sign": {"agree": 17, "disagree": 0}, "on_each_pair's_order": {"agree": 101, "disagree": 1, "too_close_to_tell": 34}}, "all methods": {"on_each_member's_sign": {"agree": 17, "disagree": 0}, "on_each_pair's_order": {"agree": 91, "disagree": 8, "too_close_to_tell": 37}}, "r²SCAN+rVV10 against rev-vdW-DF2": {"on_each_member's_sign": {"agree": 17, "disagree": 0}, "on_each_pair's_order": {"agree": 108, "disagree": 0, "too_close_to_tell": 28}, "mean_difference": 26.5, "mean_absolute_difference_as_percent_of_the_mean_size": 4.8, "mean_absolute_difference_in_changes_between_members_as_percent_of_their_mean_size": 10.7}, "optB88-vdW against rev-vdW-DF2": {"on_each_member's_sign": {"agree": 17, "disagree": 0}, "on_each_pair's_order": {"agree": 105, "disagree": 1, "too_close_to_tell": 30}, "mean_difference": -1.47, "mean_absolute_difference_as_percent_of_the_mean_size": 3.4, "mean_absolute_difference_in_changes_between_members_as_percent_of_their_mean_size": 27.5}, "RPBE against rev-vdW-DF2": {"on_each_member's_sign": {"agree": 9, "disagree": 0}, "on_each_pair's_order": {"agree": 20, "disagree": 7, "too_close_to_tell": 9}, "mean_difference": -83.3, "mean_absolute_difference_as_percent_of_the_mean_size": 15.8, "mean_absolute_difference_in_changes_between_members_as_percent_of_their_mean_size": 62.9}}}, {"quantity": "the width of the film's window of self-limited growth up to 400 °C, in K (25 for each temperature in it)", "methods_and_checks": ["Our own mean-field simulations of thermal ALD on one face of the film, every 25 °C from 50 to 650 °C, with rate constants from plane-wave DFT: rev-vdW-DF2's structures and vibrations, and each functional's single points. Doses are 10 Pa of the precursor for 2 s and 100 Pa of each co-reactant for 10 s. optB88-vdW is close kin to rev-vdW-DF2, and RPBE has no dispersion, which can give a molecule a false barrier to landing. The model has only the film's own surface and buries free carbon only where a quantity says so, so it can miss the decomposition that ends a real window. It assumes that by-products never return, so that an uphill cycle can run, that a dose of Si or B limits itself, and that just one layer of a compound film can react in a cycle, and mixes freely. It also assumes that H and a co-reactant's own species don't crowd the precursor's, though in DFT's layers they do. Many windows rest on that, so a note gives rev-vdW-DF2's value with shared crowding where it differs. Each cycle has its own list of steps, whose choice can change a carbon-bearing precursor's growth hundreds of times, and decide whether there is any. A full layer can jam, since a step's products need their whole size in it, which can give a false lack of growth. Growth can be very sensitive to those sizes: making one residue 7% smaller cut one cycle's a hundredfold, and giving fragments that differ only in H their own sizes, in place of one, moved some onsets by over 200 K, in several functionals alike. Growth counts as the film's where it's near its composition, the precursor doesn't go on depositing with its residues, and no one foreign solid stays favoured, with over one atom a nm² of its foreign elements on the face, through all the doses (in unlimited growth, the precursor's) of the last cycle, or of most of the last ones where they swing. One usually is after some dose, so a real film may be impure. Growth doesn't count as self-limited where a longer dose of the precursor, or of a co-reactant with Al or Zn, was found to raise the deposit steeply, to several layers. All four functionals put every checked deposition from a halide, a carbonyl or RuO4 too far uphill, by about half of its enthalpy's mean size, so a lack of growth, or etching, may be false even where they agree. This model missed our pass mark against published processes (70% of each outcome right, and temperatures within 50 K, better than guessing their median and 75% in order). So did an earlier version, whose cases guided its changes. It ran at its own doses, on flat faces, and is fitted to no case, but wasn't built blind to any. Growth counted, self-limited or not, at any temperature that the paper tried, unless one foreign solid stayed favoured. The figures are rev-vdW-DF2's. Its new cases are too few for a pass. Of 6 processes that grew the metal, it grew it in 3, but all of those are just old cases with one more dose. In 6 that grew an oxide or a nitride, it grew no metal, but nothing else either. For 7 precursors, its temperatures of decomposition were a mean 219 K from the published ones (42% of the absolute temperature; +162 K with its sign), or 120 K (23%; +40 K) if their carbon can become graphite, against 85 K for guessing their median. Many of the published ones are only upper bounds, and one is disputed. On the old cases, which are no test of the changes, it grew the metal in 19 of the 24 that did (RPBE in 4, and rev-vdW-DF2 in 2 if every adsorbate crowds every other), and wrongly in 3 of the 11 that didn't. It was off by 78 K (16%; +58 K) in 18 lowest reported temperatures of growth, against 47 K for guessing, and by 267 K (50%; +255 K) in 8 of decomposition, or 126 K (24%; +37 K) with graphite, against 86 K. Temperatures outside 50 to 650 °C count as those ends, and without graphite 9 of the 15 precursors didn't decompose below 650 °C. Most of the processes that grew the metal burn the ligands of Ru, Rh or Ir, and none confirms the model's growth from a chloride, or of a silicide or an aluminide. The model also missed our pass mark on published processes for Co, Cu, Ni, Pt, W and four nitrides, with no silicide or aluminide among them. They were listed beforehand, but the model was then changed after runs on closely related cycles, and a few weren't calculated. In rev-vdW-DF2 it grew the metal in 13 of 15 that did (7 if every adsorbate crowds every other, and 4 in RPBE), though two of those were only a Cu precursor's own decomposition. The count stayed at 13 until more of nitrogen's steps were added, which made it 14, but that came after these results had been seen, so the gain is no test. It grew the metal in just 2 of 12 more that had been set aside as poorer tests. It grew a conducting nitride in 2 of 10 that did, and only from 450 °C. Of 28 that gave an oxide, another nitride or nothing, it wrongly grew the conductor in 11 (4 with that crowding), and nothing in 14. With O₂ or O₃ as the only co-reactant, all 12 processes of Co, Cu, Ni and W really gave oxides, but it gave the metal in 7. It was off by a mean 122 K (23% of the absolute temperature; +89 K with its sign) in 11 lowest reported temperatures of growth, most of all on the nitrides, against 79 K for guessing their median. In 11 temperatures of decomposition, many only bounds and none on Cu or Ni, it was off by 264 K (51%; +264 K), or 135 K (26%; +84 K) with graphite, against 66 K. Those figures count as 650 °C the 2 that didn't grow below that, and the 7 that didn't decompose (1 with graphite)."], "members": [{"member": "Rh(C2H4)2(acac)", "note": "With shared crowding, 0 K. The precursor's own deposition leaves 0 K of rev-vdW-DF2's window if its carbon can also become graphite with no barrier. At 350 °C rev-vdW-DF2 favours solid C after Rh(C2H4)2(acac), by 1.04 eV an atom. The model keeps such atoms on top, for another dose to remove, so a real film may be less pure, or that solid. The precursor's carbon has no sink in the model's main runs, so any that stays shuts the face, and limits the growth by assumption. A lack of deposition by the precursor alone, or a window's upper end, is therefore no sign that it's stable. In the other limit, if its carbon can also become graphite with no barrier, which may be too easy, the precursor alone first goes on depositing at 150 °C in rev-vdW-DF2. Only bare C atoms and chains become graphite, so any other fragments can jam the face, and delay that by over 100 K.", "rev-vdW-DF2": 150.0, "r²SCAN+rVV10": 100.0, "optB88-vdW": 150.0, "RPBE": 0.0}, {"member": "Rh(C2H4)2Cp", "note": "With shared crowding, 0 K. The precursor's own deposition leaves 0 K of rev-vdW-DF2's window if its carbon can also become graphite with no barrier. At 400 °C rev-vdW-DF2 favours solid C after Rh(C2H4)2Cp, by 0.82 eV an atom. The model keeps such atoms on top, for another dose to remove, so a real film may be less pure, or that solid. The precursor's carbon has no sink in the model's main runs, so any that stays shuts the face, and limits the growth by assumption. A lack of deposition by the precursor alone, or a window's upper end, is therefore no sign that it's stable. In the other limit, if its carbon can also become graphite with no barrier, which may be too easy, the precursor alone first goes on depositing at 350 °C in rev-vdW-DF2. Only bare C atoms and chains become graphite, so any other fragments can jam the face, and delay that by over 100 K. At 350 °C in rev-vdW-DF2; 375 °C in r²SCAN+rVV10 the cycles don't settle, but swing, and their mean is given. Such swings need the model's uniform layer, and may not be real.", "rev-vdW-DF2": 50.0, "optB88-vdW": 50.0, "RPBE": 0.0}, {"member": "Rh(CH2CHCH2)(CO)2", "note": "The precursor's carbon has no sink in the model's main runs, so any that stays shuts the face, and limits the growth by assumption. A lack of deposition by the precursor alone, or a window's upper end, is therefore no sign that it's stable. In the other limit, if its carbon can also become graphite with no barrier, which may be too easy, the precursor alone first goes on depositing at 200 °C in rev-vdW-DF2. Only bare C atoms and chains become graphite, so any other fragments can jam the face, and delay that by over 100 K.", "rev-vdW-DF2": 0.0, "r²SCAN+rVV10": 0.0, "optB88-vdW": 0.0, "RPBE": 0.0}, {"member": "Rh(CH2CHCH2)3", "note": "With shared crowding, 0 K. The precursor's own deposition leaves 0 K of rev-vdW-DF2's window if its carbon can also become graphite with no barrier. At 350 °C rev-vdW-DF2 favours solid C after Rh(CH2CHCH2)3, by 1.14 eV an atom. The model keeps such atoms on top, for another dose to remove, so a real film may be less pure, or that solid. As the precursor lands, a ligand already lets go of much of its hold on the metal, so its binding includes that, and its first barriers aren't those of the whole molecule. Whether a search finds such a form is partly chance, and can make similar precursors' binding differ by over 2 eV. The precursor's carbon has no sink in the model's main runs, so any that stays shuts the face, and limits the growth by assumption. A lack of deposition by the precursor alone, or a window's upper end, is therefore no sign that it's stable. In the other limit, if its carbon can also become graphite with no barrier, which may be too easy, the precursor alone first goes on depositing at 175 °C in rev-vdW-DF2. Only bare C atoms and chains become graphite, so any other fragments can jam the face, and delay that by over 100 K. Growth counts as self-limited at 625 to 650 °C in RPBE, though it's unlimited at a lower temperature. Only thresholds tell the two apart, so it may still rise in step with the dose.", "rev-vdW-DF2": 125.0, "r²SCAN+rVV10": 100.0, "optB88-vdW": 50.0, "RPBE": 0.0}, {"member": "Rh(CH2CHCHCH2)Cp", "note": "With shared crowding, 0 K. At 400 °C rev-vdW-DF2 favours solid C after Rh(CH2CHCHCH2)Cp, by 1.00 eV an atom. The model keeps such atoms on top, for another dose to remove, so a real film may be less pure, or that solid. As the precursor lands, a ligand already lets go of much of its hold on the metal, so its binding includes that, and its first barriers aren't those of the whole molecule. Whether a search finds such a form is partly chance, and can make similar precursors' binding differ by over 2 eV. The precursor's carbon has no sink in the model's main runs, so any that stays shuts the face, and limits the growth by assumption. A lack of deposition by the precursor alone, or a window's upper end, is therefore no sign that it's stable. In the other limit, if its carbon can also become graphite with no barrier, which may be too easy, the precursor alone first goes on depositing at 450 °C in rev-vdW-DF2. Only bare C atoms and chains become graphite, so any other fragments can jam the face, and delay that by over 100 K.", "rev-vdW-DF2": 50.0, "optB88-vdW": 50.0, "RPBE": 0.0}, {"member": "Rh(EtCp)(CO)2", "note": "With shared crowding, 0 K. The precursor's own deposition leaves 0 K of rev-vdW-DF2's window if its carbon can also become graphite with no barrier. At 400 °C rev-vdW-DF2 favours solid C after Rh(EtCp)(CO)2, by 0.96 eV an atom. The model keeps such atoms on top, for another dose to remove, so a real film may be less pure, or that solid. The precursor's carbon has no sink in the model's main runs, so any that stays shuts the face, and limits the growth by assumption. A lack of deposition by the precursor alone, or a window's upper end, is therefore no sign that it's stable. In the other limit, if its carbon can also become graphite with no barrier, which may be too easy, the precursor alone first goes on depositing at 325 °C in rev-vdW-DF2. Only bare C atoms and chains become graphite, so any other fragments can jam the face, and delay that by over 100 K. Growth counts as self-limited at 125 °C in RPBE, though it's unlimited at a lower temperature. Only thresholds tell the two apart, so it may still rise in step with the dose. Growth counts as self-limited at 500 to 575 °C in rev-vdW-DF2, but may not be saturated, since at up to 100 K less the deposit rises steeply with a longer dose.", "rev-vdW-DF2": 50.0, "optB88-vdW": 50.0, "RPBE": 0.0}, {"member": "Rh(EtCp)(chd)", "note": "With shared crowding, 0 K. The precursor's own deposition leaves 0 K of rev-vdW-DF2's window if its carbon can also become graphite with no barrier. At 400 °C rev-vdW-DF2 favours solid C after Rh(EtCp)(chd), by 0.82 eV an atom. The model keeps such atoms on top, for another dose to remove, so a real film may be less pure, or that solid. The precursor's carbon has no sink in the model's main runs, so any that stays shuts the face, and limits the growth by assumption. A lack of deposition by the precursor alone, or a window's upper end, is therefore no sign that it's stable. In the other limit, if its carbon can also become graphite with no barrier, which may be too easy, the precursor alone first goes on depositing at 325 °C in rev-vdW-DF2. Only bare C atoms and chains become graphite, so any other fragments can jam the face, and delay that by over 100 K. At 375 °C in r²SCAN+rVV10 the cycles don't settle, but swing, and their mean is given. Such swings need the model's uniform layer, and may not be real.", "rev-vdW-DF2": 50.0, "r²SCAN+rVV10": 50.0, "optB88-vdW": 75.0, "RPBE": 0.0}, {"member": "Rh(EtCp)(cod)", "note": "With shared crowding, 0 K. The precursor's own deposition leaves 0 K of rev-vdW-DF2's window if its carbon can also become graphite with no barrier. At 375 °C rev-vdW-DF2 favours solid C after Rh(EtCp)(cod), by 0.84 eV an atom. The model keeps such atoms on top, for another dose to remove, so a real film may be less pure, or that solid. The precursor's carbon has no sink in the model's main runs, so any that stays shuts the face, and limits the growth by assumption. A lack of deposition by the precursor alone, or a window's upper end, is therefore no sign that it's stable. In the other limit, if its carbon can also become graphite with no barrier, which may be too easy, the precursor alone first goes on depositing at 325 °C in rev-vdW-DF2. Only bare C atoms and chains become graphite, so any other fragments can jam the face, and delay that by over 100 K. At 300 to 325 °C in optB88-vdW the cycles don't settle, but swing, and their mean is given. Such swings need the model's uniform layer, and may not be real.", "rev-vdW-DF2": 75.0, "r²SCAN+rVV10": 50.0, "optB88-vdW": 50.0, "RPBE": 0.0}, {"member": "Rh(Me-amd)(CO)2", "note": "The precursor's carbon has no sink in the model's main runs, so any that stays shuts the face, and limits the growth by assumption. A lack of deposition by the precursor alone, or a window's upper end, is therefore no sign that it's stable. In the other limit, if its carbon can also become graphite with no barrier, which may be too easy, the precursor alone first goes on depositing at 275 °C in rev-vdW-DF2. Only bare C atoms and chains become graphite, so any other fragments can jam the face, and delay that by over 100 K. Growth counts as self-limited at 300 °C in rev-vdW-DF2; 150 to 275, 325 to 450, 500 and 550 °C in RPBE, though it's unlimited at a lower temperature. Only thresholds tell the two apart, so it may still rise in step with the dose.", "rev-vdW-DF2": 0.0, "r²SCAN+rVV10": 0.0, "optB88-vdW": 0.0, "RPBE": 75.0}, {"member": "Rh(MeCp)(chd)", "note": "With shared crowding, 0 K. The precursor's own deposition leaves 0 K of rev-vdW-DF2's window if its carbon can also become graphite with no barrier. At 400 °C rev-vdW-DF2 favours solid C after Rh(MeCp)(chd), by 0.81 eV an atom. The model keeps such atoms on top, for another dose to remove, so a real film may be less pure, or that solid. The precursor's carbon has no sink in the model's main runs, so any that stays shuts the face, and limits the growth by assumption. A lack of deposition by the precursor alone, or a window's upper end, is therefore no sign that it's stable. In the other limit, if its carbon can also become graphite with no barrier, which may be too easy, the precursor alone first goes on depositing at 375 °C in rev-vdW-DF2. Only bare C atoms and chains become graphite, so any other fragments can jam the face, and delay that by over 100 K.", "rev-vdW-DF2": 50.0, "r²SCAN+rVV10": 50.0, "optB88-vdW": 50.0, "RPBE": 0.0}, {"member": "Rh(acac)(CO)2", "note": "With shared crowding, 0 K. The precursor's own deposition leaves 0 K of rev-vdW-DF2's window if its carbon can also become graphite with no barrier. At 275 °C rev-vdW-DF2 favours solid C after Rh(acac)(CO)2, by 1.16 eV an atom. The model keeps such atoms on top, for another dose to remove, so a real film may be less pure, or that solid. The precursor's carbon has no sink in the model's main runs, so any that stays shuts the face, and limits the growth by assumption. A lack of deposition by the precursor alone, or a window's upper end, is therefore no sign that it's stable. In the other limit, if its carbon can also become graphite with no barrier, which may be too easy, the precursor alone first goes on depositing at 150 °C in rev-vdW-DF2. Only bare C atoms and chains become graphite, so any other fragments can jam the face, and delay that by over 100 K. ", "optB88-vdW": 0.0}, {"member": "Rh(acac)(cod)", "note": "With shared crowding, 0 K. The precursor's own deposition leaves 25 K of rev-vdW-DF2's window if its carbon can also become graphite with no barrier. At 375 °C rev-vdW-DF2 favours solid C after Rh(acac)(cod), by 0.82 eV an atom. The model keeps such atoms on top, for another dose to remove, so a real film may be less pure, or that solid. The precursor's carbon has no sink in the model's main runs, so any that stays shuts the face, and limits the growth by assumption. A lack of deposition by the precursor alone, or a window's upper end, is therefore no sign that it's stable. In the other limit, if its carbon can also become graphite with no barrier, which may be too easy, the precursor alone first goes on depositing at 375 °C in rev-vdW-DF2. Only bare C atoms and chains become graphite, so any other fragments can jam the face, and delay that by over 100 K. At 350 to 400 °C in optB88-vdW the cycles don't settle, but swing, and their mean is given. Such swings need the model's uniform layer, and may not be real.", "rev-vdW-DF2": 75.0, "r²SCAN+rVV10": 50.0, "RPBE": 0.0}, {"member": "Rh(acac)3", "note": "With shared crowding, 0 K. The precursor's own deposition leaves 0 K of rev-vdW-DF2's window if its carbon can also become graphite with no barrier. At 350 °C rev-vdW-DF2 favours solid C after Rh(acac)3, by 0.85 eV an atom. The model keeps such atoms on top, for another dose to remove, so a real film may be less pure, or that solid. The precursor's carbon has no sink in the model's main runs, so any that stays shuts the face, and limits the growth by assumption. A lack of deposition by the precursor alone, or a window's upper end, is therefore no sign that it's stable. In the other limit, if its carbon can also become graphite with no barrier, which may be too easy, the precursor alone first goes on depositing at 225 °C in rev-vdW-DF2. Only bare C atoms and chains become graphite, so any other fragments can jam the face, and delay that by over 100 K.", "rev-vdW-DF2": 150.0, "r²SCAN+rVV10": 100.0, "optB88-vdW": 150.0, "RPBE": 0.0}, {"member": "Rh(cod)Cp", "note": "With shared crowding, 0 K. The precursor's own deposition leaves 0 K of rev-vdW-DF2's window if its carbon can also become graphite with no barrier. At 400 °C rev-vdW-DF2 favours solid C after Rh(cod)Cp, by 0.82 eV an atom. The model keeps such atoms on top, for another dose to remove, so a real film may be less pure, or that solid. The precursor's carbon has no sink in the model's main runs, so any that stays shuts the face, and limits the growth by assumption. A lack of deposition by the precursor alone, or a window's upper end, is therefore no sign that it's stable. In the other limit, if its carbon can also become graphite with no barrier, which may be too easy, the precursor alone first goes on depositing at 375 °C in rev-vdW-DF2. Only bare C atoms and chains become graphite, so any other fragments can jam the face, and delay that by over 100 K. At 350 °C in rev-vdW-DF2; 325 to 375 °C in optB88-vdW the cycles don't settle, but swing, and their mean is given. Such swings need the model's uniform layer, and may not be real.", "rev-vdW-DF2": 50.0, "RPBE": 0.0}, {"member": "Rh(hfac)(CO)2", "note": "With shared crowding, 0 K. At 350 °C rev-vdW-DF2 favours solid RhF3 after Rh(hfac)(CO)2, by 0.03 eV an atom. The model keeps such atoms on top, for another dose to remove, so a real film may be less pure, or that solid. The precursor's carbon has no sink in the model's main runs, so any that stays shuts the face, and limits the growth by assumption. A lack of deposition by the precursor alone, or a window's upper end, is therefore no sign that it's stable. In the other limit, if its carbon can also become graphite with no barrier, which may be too easy, the precursor alone still stops up to 650 °C in rev-vdW-DF2. Other residues, or fragments that don't reach bare C, can still shut the face, so that is no sign of stability either.", "rev-vdW-DF2": 150.0, "r²SCAN+rVV10": 100.0, "optB88-vdW": 125.0, "RPBE": 100.0}, {"member": "RhCl3", "note": "In rev-vdW-DF2, if it is as volatile as RhI3, RhCl3's dose is over 10,000 times its vapour pressure at 50 to 575 °C, so it would probably just condense there. The model doesn't let it, so any growth there may be false. ", "rev-vdW-DF2": 0.0, "r²SCAN+rVV10": 0.0, "optB88-vdW": 0.0, "RPBE": 0.0}, {"member": "RhCp(CO)2", "note": "The precursor's carbon has no sink in the model's main runs, so any that stays shuts the face, and limits the growth by assumption. A lack of deposition by the precursor alone, or a window's upper end, is therefore no sign that it's stable. In the other limit, if its carbon can also become graphite with no barrier, which may be too easy, the precursor alone first goes on depositing at 400 °C in rev-vdW-DF2. Only bare C atoms and chains become graphite, so any other fragments can jam the face, and delay that by over 100 K. At 400 to 425 °C in r²SCAN+rVV10 the cycles don't settle, but swing, and their mean is given. Such swings need the model's uniform layer, and may not be real.", "rev-vdW-DF2": 0.0, "r²SCAN+rVV10": 0.0, "optB88-vdW": 0.0, "RPBE": 0.0}, {"member": "RhF6", "note": "RhF4 or RhF5 leaves as fast as its vapour pressure in the model allows at 100 °C in rev-vdW-DF2; 150 °C in r²SCAN+rVV10; 150 °C in optB88-vdW. That rate is an upper bound, and the pressure can be several powers of ten off, so any etching, onset or end of growth there is unsure. Up to 400 °C the film is etched as RhF5 in only some functionals (350 to 400 °C in RPBE), so that may be their error.", "rev-vdW-DF2": 0.0, "r²SCAN+rVV10": 0.0, "optB88-vdW": 0.0, "RPBE": 0.0}, {"member": "RhH(CO)4", "note": "The precursor's carbon has no sink in the model's main runs, so any that stays shuts the face, and limits the growth by assumption. A lack of deposition by the precursor alone, or a window's upper end, is therefore no sign that it's stable. In the other limit, if its carbon can also become graphite with no barrier, which may be too easy, the precursor alone first goes on depositing at 75 °C in rev-vdW-DF2. Only bare C atoms and chains become graphite, so any other fragments can jam the face, and delay that by over 100 K. Growth counts as self-limited at 100 °C in r²SCAN+rVV10, though it's unlimited at a lower temperature. Only thresholds tell the two apart, so it may still rise in step with the dose.", "rev-vdW-DF2": 0.0, "RPBE": 0.0}, {"member": "RhH(PF3)4", "rev-vdW-DF2": 0.0, "r²SCAN+rVV10": 0.0, "optB88-vdW": 0.0, "RPBE": 0.0}, {"member": "[RhCl(CO)2]2", "note": "The precursor's carbon has no sink in the model's main runs, so any that stays shuts the face, and limits the growth by assumption. A lack of deposition by the precursor alone, or a window's upper end, is therefore no sign that it's stable. In the other limit, if its carbon can also become graphite with no barrier, which may be too easy, the precursor alone first goes on depositing at 250 °C in rev-vdW-DF2. Only bare C atoms and chains become graphite, so any other fragments can jam the face, and delay that by over 100 K. RhCl3 (which is assumed to be as volatile as RhI3) leaves as fast as its vapour pressure in the model allows at 475 to 650 °C in rev-vdW-DF2; 550 to 650 °C in r²SCAN+rVV10; 525 to 650 °C in optB88-vdW. That rate is an upper bound, and the pressure can be several powers of ten off, so any etching, onset or end of growth there is unsure. At 250 °C in rev-vdW-DF2; 300 °C in r²SCAN+rVV10; 250 to 275 °C in optB88-vdW the face grows under a layer of RhCl3*, whose volatility is assumed and whose size is rough, so that growth may be false.", "rev-vdW-DF2": 0.0, "r²SCAN+rVV10": 0.0, "optB88-vdW": 0.0, "RPBE": 0.0}, {"member": "[RhCl(PF3)2]2", "note": "RhCl3 (which is assumed to be as volatile as RhI3) leaves as fast as its vapour pressure in the model allows at 550 to 625 °C in r²SCAN+rVV10; 525 °C in optB88-vdW. That rate is an upper bound, and the pressure can be several powers of ten off, so any etching, onset or end of growth there is unsure. ", "rev-vdW-DF2": 0.0, "r²SCAN+rVV10": 0.0, "optB88-vdW": 0.0, "RPBE": 0.0}]}]}